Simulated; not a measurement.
{"series": "Thermal ALD on Rh(211) with H2", "what_changes": "the metal's precursor", "about": "These values are gathered from the members' own records, and the series may have further members that aren't given here. A pair of members is compared in the methods that have both. The methods disagree on it if two put it in opposite orders, each by more than any stated margin, and it's otherwise too close to tell if one is within that margin. Signs are counted likewise. A percentage is null where the mean size is within the margin. Agreement between methods doesn't show that they're right.", "quantities": [{"quantity": "the lowest temperature at which the film grows, limited or not, in K", "methods_and_checks": ["Our own mean-field simulations of thermal ALD on one face of the film, every 25 °C from 50 to 650 °C, with rate constants from plane-wave DFT: rev-vdW-DF2's structures and vibrations, and each functional's single points. Doses are 10 Pa of the precursor for 2 s and 100 Pa of each co-reactant for 10 s. optB88-vdW is close kin to rev-vdW-DF2, and RPBE has no dispersion, which can give a molecule a false barrier to landing. The model has only the film's own surface and buries free carbon only where a quantity says so, so it can miss the decomposition that ends a real window. It assumes that by-products never return, so that an uphill cycle can run, that a dose of Si or B limits itself, and that just one layer of a compound film can react in a cycle, and mixes freely. It also assumes that H and a co-reactant's own species don't crowd the precursor's, though in DFT's layers they do. Many windows rest on that, so a note gives rev-vdW-DF2's value with shared crowding where it differs. Each cycle has its own list of steps, whose choice can change a carbon-bearing precursor's growth hundreds of times, and decide whether there is any. A full layer can jam, since a step's products need their whole size in it, which can give a false lack of growth. Growth counts as the film's where it's near its composition, the precursor doesn't go on depositing with its residues, and no one foreign solid stays favoured, with over one atom a nm² of its foreign elements on the face, through all the doses (in unlimited growth, the precursor's) of the last cycle, or of most of the last ones where they swing. One usually is after some dose, so a real film may be impure. Growth doesn't count as self-limited where a longer dose of the precursor, or of a co-reactant with Al or Zn, was found to raise the deposit steeply, to several layers. All four functionals put every checked deposition from a halide, a carbonyl or RuO4 too far uphill, by about half of its enthalpy's mean size, so a lack of growth, or etching, may be false even where they agree. This model missed our pass mark against published processes (70% of each outcome right, and temperatures within 50 K, better than guessing their median and 75% in order). So did an earlier version, whose cases guided its changes. It ran at its own doses, on flat faces, and is fitted to no case, but wasn't built blind to any. Growth counted, self-limited or not, at any temperature that the paper tried, unless one foreign solid stayed favoured. The figures are rev-vdW-DF2's. Its new cases are too few for a pass. Of 6 processes that grew the metal, it grew it in 3, but all of those are just old cases with one more dose. In 6 that grew an oxide or a nitride, it grew no metal, but nothing else either. For 7 precursors, its temperatures of decomposition were a mean 219 K from the published ones (42% of the absolute temperature; +162 K with its sign), or 120 K (23%; +40 K) if their carbon can become graphite, against 85 K for guessing their median. Many of the published ones are only upper bounds, and one is disputed. On the old cases, which are no test of the changes, it grew the metal in 19 of the 24 that did (RPBE in 4, and rev-vdW-DF2 in 2 if every adsorbate crowds every other), and wrongly in 3 of the 11 that didn't. It was off by 78 K (16%; +58 K) in 18 lowest reported temperatures of growth, against 47 K for guessing, and by 267 K (50%; +255 K) in 8 of decomposition, or 126 K (24%; +37 K) with graphite, against 86 K. Temperatures outside 50 to 650 °C count as those ends, and without graphite 9 of the 15 precursors didn't decompose below 650 °C. Most of the processes that grew the metal burn the ligands of Ru, Rh or Ir, and none confirms the model's growth from a chloride, or of a silicide or an aluminide. The model also missed our pass mark on published processes for Co, Cu, Ni, Pt, W and four nitrides, with no silicide or aluminide among them. They were listed beforehand, but the model was then changed after runs on closely related cycles, and a few weren't calculated. In rev-vdW-DF2 it grew the metal in 13 of 15 that did (7 if every adsorbate crowds every other, and 4 in RPBE), though two of those were only a Cu precursor's own decomposition. The count stayed at 13 until more of nitrogen's steps were added, which made it 14, but that came after these results had been seen, so the gain is no test. It grew the metal in just 2 of 12 more that had been set aside as poorer tests. It grew a conducting nitride in 2 of 10 that did, and only from 450 °C. Of 28 that gave an oxide, another nitride or nothing, it wrongly grew the conductor in 11 (4 with that crowding), and nothing in 14. With O₂ or O₃ as the only co-reactant, all 12 processes of Co, Cu, Ni and W really gave oxides, but it gave the metal in 7. It was off by a mean 122 K (23% of the absolute temperature; +89 K with its sign) in 11 lowest reported temperatures of growth, most of all on the nitrides, against 79 K for guessing their median. In 11 temperatures of decomposition, many only bounds and none on Cu or Ni, it was off by 264 K (51%; +264 K), or 135 K (26%; +84 K) with graphite, against 66 K. Those figures count as 650 °C the 2 that didn't grow below that, and the 7 that didn't decompose (1 with graphite)."], "members": [{"member": "Rh(C2H4)2(acac)", "note": "None up to 923 K in RPBE. With shared crowding, 448 K. The cycles already deposit from 398 K in rev-vdW-DF2 (solid C) and 398 K in optB88-vdW (solid C), and only the favouring of that solid keeps this from counting. How much of it would form wasn't calculated. The model keeps such atoms on top, for another dose to remove, so a real film may be less pure, or that solid. In the model all sites are alike, and each fragment and top has the best place that was found, so on this face every site can act as the step's edge, and the terraces have no paths of their own. The precursor's carbon has no sink in the model's main runs, so any that stays shuts the face, and limits the growth by assumption. A lack of deposition by the precursor alone, or a window's upper end, is therefore no sign that it's stable. Only bare C atoms and chains become graphite, so any other fragments can jam the face, and delay that by over 100 K. At 100 °C in optB88-vdW the cycles don't settle, but swing, and their mean is given. Such swings need the model's uniform layer, and may not be real. Near or below the simulated amounts of C*, DFT's layers rebuild the face or react, so their saturation is unsure, and a real face may go on reacting.", "rev-vdW-DF2": 423.0, "r²SCAN+rVV10": 348.0, "optB88-vdW": 448.0}, {"member": "Rh(C2H4)2Cp", "note": "Perhaps lower in RPBE. With shared crowding, none. The cycles already deposit from 523 K in rev-vdW-DF2 (solid C) and 523 K in optB88-vdW (solid C), and only the favouring of that solid keeps this from counting. How much of it would form wasn't calculated. At 350 °C rev-vdW-DF2 favours solid C after Rh(C2H4)2Cp, by 0.97 eV an atom. The model keeps such atoms on top, for another dose to remove, so a real film may be less pure, or that solid. In the model all sites are alike, and each fragment and top has the best place that was found, so on this face every site can act as the step's edge, and the terraces have no paths of their own. As the precursor lands, a ligand already lets go of much of its hold on the metal, so its binding includes that, and its first barriers aren't those of the whole molecule. Whether a search finds such a form is partly chance, and can make similar precursors' binding differ by over 2 eV. The precursor's carbon has no sink in the model's main runs, so any that stays shuts the face, and limits the growth by assumption. A lack of deposition by the precursor alone, or a window's upper end, is therefore no sign that it's stable. In the other limit, if its carbon can also become graphite with no barrier, which may be too easy, the precursor alone first goes on depositing at 325 °C in rev-vdW-DF2. Only bare C atoms and chains become graphite, so any other fragments can jam the face, and delay that by over 100 K. ", "rev-vdW-DF2": 573.0, "r²SCAN+rVV10": 548.0, "optB88-vdW": 573.0, "RPBE": 323.0}, {"member": "Rh(CH2CHCH2)(CO)2", "note": "Perhaps lower in rev-vdW-DF2, r²SCAN+rVV10, optB88-vdW and RPBE. At 250 °C rev-vdW-DF2 favours solid C after Rh(CH2CHCH2)(CO)2, by 1.11 eV an atom. The model keeps such atoms on top, for another dose to remove, so a real film may be less pure, or that solid. In the model all sites are alike, and each fragment and top has the best place that was found, so on this face every site can act as the step's edge, and the terraces have no paths of their own. As the precursor lands, a ligand already lets go of much of its hold on the metal, so its binding includes that, and its first barriers aren't those of the whole molecule. Whether a search finds such a form is partly chance, and can make similar precursors' binding differ by over 2 eV. The precursor's carbon has no sink in the model's main runs, so any that stays shuts the face, and limits the growth by assumption. A lack of deposition by the precursor alone, or a window's upper end, is therefore no sign that it's stable. Only bare C atoms and chains become graphite, so any other fragments can jam the face, and delay that by over 100 K.", "rev-vdW-DF2": 323.0, "r²SCAN+rVV10": 323.0, "optB88-vdW": 323.0, "RPBE": 323.0}, {"member": "Rh(CH2CHCH2)3", "note": "Perhaps lower in rev-vdW-DF2, r²SCAN+rVV10 and optB88-vdW. At 250 °C rev-vdW-DF2 favours solid C after Rh(CH2CHCH2)3, by 1.02 eV an atom. The model keeps such atoms on top, for another dose to remove, so a real film may be less pure, or that solid. In the model all sites are alike, and each fragment and top has the best place that was found, so on this face every site can act as the step's edge, and the terraces have no paths of their own. As the precursor lands, a ligand already lets go of much of its hold on the metal, so its binding includes that, and its first barriers aren't those of the whole molecule. Whether a search finds such a form is partly chance, and can make similar precursors' binding differ by over 2 eV. The precursor's carbon has no sink in the model's main runs, so any that stays shuts the face, and limits the growth by assumption. A lack of deposition by the precursor alone, or a window's upper end, is therefore no sign that it's stable. In the other limit, if its carbon can also become graphite with no barrier, which may be too easy, the precursor alone first goes on depositing at 225 °C in rev-vdW-DF2. Only bare C atoms and chains become graphite, so any other fragments can jam the face, and delay that by over 100 K.", "rev-vdW-DF2": 323.0, "r²SCAN+rVV10": 323.0, "optB88-vdW": 323.0, "RPBE": 448.0}, {"member": "Rh(CH2CHCHCH2)Cp", "note": "Perhaps lower in RPBE. With shared crowding, 323 K. The cycles already deposit from 548 K in rev-vdW-DF2 (solid C) and 523 K in optB88-vdW (solid C), and only the favouring of that solid keeps this from counting. How much of it would form wasn't calculated. At 350 °C rev-vdW-DF2 favours solid C after Rh(CH2CHCHCH2)Cp, by 1.11 eV an atom. The model keeps such atoms on top, for another dose to remove, so a real film may be less pure, or that solid. In the model all sites are alike, and each fragment and top has the best place that was found, so on this face every site can act as the step's edge, and the terraces have no paths of their own. As the precursor lands, a ligand already lets go of much of its hold on the metal, so its binding includes that, and its first barriers aren't those of the whole molecule. Whether a search finds such a form is partly chance, and can make similar precursors' binding differ by over 2 eV. The precursor's carbon has no sink in the model's main runs, so any that stays shuts the face, and limits the growth by assumption. A lack of deposition by the precursor alone, or a window's upper end, is therefore no sign that it's stable. In the other limit, if its carbon can also become graphite with no barrier, which may be too easy, the precursor alone first goes on depositing at 325 °C in rev-vdW-DF2. Only bare C atoms and chains become graphite, so any other fragments can jam the face, and delay that by over 100 K. ", "rev-vdW-DF2": 573.0, "r²SCAN+rVV10": 548.0, "optB88-vdW": 573.0, "RPBE": 323.0}, {"member": "Rh(EtCp)(chd)", "note": "Perhaps lower in RPBE. With shared crowding, none. The cycles already deposit from 573 K in rev-vdW-DF2 (solid C) and 573 K in optB88-vdW (solid C), and only the favouring of that solid keeps this from counting. How much of it would form wasn't calculated. At 375 °C rev-vdW-DF2 favours solid C after Rh(EtCp)(chd), by 0.69 eV an atom. The model keeps such atoms on top, for another dose to remove, so a real film may be less pure, or that solid. At 100 and 450 to 650 °C in RPBE the deposit rises in step with the precursor's dose, though the precursor alone deposits almost nothing. That run has only the shared steps, and may crowd the precursor's own O, N or Si differently, so either result may be false. In the model all sites are alike, and each fragment and top has the best place that was found, so on this face every site can act as the step's edge, and the terraces have no paths of their own. As the precursor lands, a ligand already lets go of much of its hold on the metal, so its binding includes that, and its first barriers aren't those of the whole molecule. Whether a search finds such a form is partly chance, and can make similar precursors' binding differ by over 2 eV. The precursor's carbon has no sink in the model's main runs, so any that stays shuts the face, and limits the growth by assumption. A lack of deposition by the precursor alone, or a window's upper end, is therefore no sign that it's stable. Only bare C atoms and chains become graphite, so any other fragments can jam the face, and delay that by over 100 K. Only thresholds tell the two apart, so it may still rise in step with the dose. At 300 °C in rev-vdW-DF2 the cycles don't settle, but swing, and their mean is given. Such swings need the model's uniform layer, and may not be real.", "rev-vdW-DF2": 598.0, "r²SCAN+rVV10": 598.0, "optB88-vdW": 598.0, "RPBE": 323.0}, {"member": "Rh(EtCp)(cod)", "note": "None up to 923 K in RPBE. With shared crowding, none. The cycles already deposit from 548 K in rev-vdW-DF2 (solid C), and only the favouring of that solid keeps this from counting. How much of it would form wasn't calculated. At 350 °C rev-vdW-DF2 favours solid C after Rh(EtCp)(cod), by 0.70 eV an atom. The model keeps such atoms on top, for another dose to remove, so a real film may be less pure, or that solid. In the model all sites are alike, and each fragment and top has the best place that was found, so on this face every site can act as the step's edge, and the terraces have no paths of their own. As the precursor lands, a ligand already lets go of much of its hold on the metal, so its binding includes that, and its first barriers aren't those of the whole molecule. Whether a search finds such a form is partly chance, and can make similar precursors' binding differ by over 2 eV. The precursor's carbon has no sink in the model's main runs, so any that stays shuts the face, and limits the growth by assumption. A lack of deposition by the precursor alone, or a window's upper end, is therefore no sign that it's stable. Only bare C atoms and chains become graphite, so any other fragments can jam the face, and delay that by over 100 K. At 300 °C in rev-vdW-DF2; 325 °C in r²SCAN+rVV10 the cycles don't settle, but swing, and their mean is given. Such swings need the model's uniform layer, and may not be real.", "rev-vdW-DF2": 573.0, "r²SCAN+rVV10": 573.0, "optB88-vdW": 548.0}, {"member": "Rh(MeCp)(chd)", "note": "None up to 923 K in RPBE. With shared crowding, none. The cycles already deposit from 323 K in rev-vdW-DF2 (solid C), 373 K in r²SCAN+rVV10 (solid C) and 323 K in optB88-vdW (solid C), and only the favouring of that solid keeps this from counting. How much of it would form wasn't calculated. At 350 °C rev-vdW-DF2 favours solid C after Rh(MeCp)(chd), by 0.86 eV an atom. The model keeps such atoms on top, for another dose to remove, so a real film may be less pure, or that solid. At 475 °C in optB88-vdW the deposit rises in step with the precursor's dose, though the precursor alone deposits almost nothing. That run has only the shared steps, and may crowd the precursor's own O, N or Si differently, so either result may be false. In the model all sites are alike, and each fragment and top has the best place that was found, so on this face every site can act as the step's edge, and the terraces have no paths of their own. As the precursor lands, a ligand already lets go of much of its hold on the metal, so its binding includes that, and its first barriers aren't those of the whole molecule. Whether a search finds such a form is partly chance, and can make similar precursors' binding differ by over 2 eV. The precursor's carbon has no sink in the model's main runs, so any that stays shuts the face, and limits the growth by assumption. A lack of deposition by the precursor alone, or a window's upper end, is therefore no sign that it's stable. In the other limit, if its carbon can also become graphite with no barrier, which may be too easy, the precursor alone first goes on depositing at 100 °C in rev-vdW-DF2. Only bare C atoms and chains become graphite, so any other fragments can jam the face, and delay that by over 100 K. Only thresholds tell the two apart, so it may still rise in step with the dose. ", "rev-vdW-DF2": 373.0, "r²SCAN+rVV10": 398.0, "optB88-vdW": 723.0}, {"member": "Rh(acac)(CO)2", "note": "With shared crowding, 448 K. The cycles already deposit from 373 K in rev-vdW-DF2 (solid C), 398 K in r²SCAN+rVV10 (solid C), 348 K in optB88-vdW (solid C) and 373 K in RPBE (solid C), and only the favouring of that solid keeps this from counting. How much of it would form wasn't calculated. The model keeps such atoms on top, for another dose to remove, so a real film may be less pure, or that solid. In the model all sites are alike, and each fragment and top has the best place that was found, so on this face every site can act as the step's edge, and the terraces have no paths of their own. As the precursor lands, a ligand already lets go of much of its hold on the metal, so its binding includes that, and its first barriers aren't those of the whole molecule. Whether a search finds such a form is partly chance, and can make similar precursors' binding differ by over 2 eV. The precursor's carbon has no sink in the model's main runs, so any that stays shuts the face, and limits the growth by assumption. A lack of deposition by the precursor alone, or a window's upper end, is therefore no sign that it's stable. In the other limit, if its carbon can also become graphite with no barrier, which may be too easy, the precursor alone first goes on depositing at 125 °C in rev-vdW-DF2. Only bare C atoms and chains become graphite, so any other fragments can jam the face, and delay that by over 100 K. Near or below the simulated amounts of C*, DFT's layers rebuild the face or react, so their saturation is unsure, and a real face may go on reacting.", "rev-vdW-DF2": 423.0, "r²SCAN+rVV10": 423.0, "optB88-vdW": 398.0, "RPBE": 398.0}, {"member": "Rh(acac)(cod)", "note": "None up to 923 K in RPBE. With shared crowding, none. At 350 °C rev-vdW-DF2 favours solid C after Rh(acac)(cod), by 0.81 eV an atom. The model keeps such atoms on top, for another dose to remove, so a real film may be less pure, or that solid. In the model all sites are alike, and each fragment and top has the best place that was found, so on this face every site can act as the step's edge, and the terraces have no paths of their own. As the precursor lands, a ligand already lets go of much of its hold on the metal, so its binding includes that, and its first barriers aren't those of the whole molecule. Whether a search finds such a form is partly chance, and can make similar precursors' binding differ by over 2 eV. The precursor's carbon has no sink in the model's main runs, so any that stays shuts the face, and limits the growth by assumption. A lack of deposition by the precursor alone, or a window's upper end, is therefore no sign that it's stable. Only bare C atoms and chains become graphite, so any other fragments can jam the face, and delay that by over 100 K.", "rev-vdW-DF2": 573.0, "r²SCAN+rVV10": 573.0, "optB88-vdW": 548.0}, {"member": "Rh(acac)3", "note": "None up to 923 K in RPBE. At 300 °C rev-vdW-DF2 favours solid C after Rh(acac)3, by 0.71 eV an atom. The model keeps such atoms on top, for another dose to remove, so a real film may be less pure, or that solid. In the model all sites are alike, and each fragment and top has the best place that was found, so on this face every site can act as the step's edge, and the terraces have no paths of their own. The precursor's carbon has no sink in the model's main runs, so any that stays shuts the face, and limits the growth by assumption. A lack of deposition by the precursor alone, or a window's upper end, is therefore no sign that it's stable. Only bare C atoms and chains become graphite, so any other fragments can jam the face, and delay that by over 100 K. Near or below the simulated amounts of C*, DFT's layers rebuild the face or react, so their saturation is unsure, and a real face may go on reacting.", "rev-vdW-DF2": 473.0, "r²SCAN+rVV10": 523.0, "optB88-vdW": 473.0}, {"member": "Rh(cod)Cp", "note": "None up to 923 K in RPBE. With shared crowding, none. The cycles already deposit from 573 K in rev-vdW-DF2 (solid C), and only the favouring of that solid keeps this from counting. How much of it would form wasn't calculated. At 375 °C rev-vdW-DF2 favours solid C after Rh(cod)Cp, by 1.00 eV an atom. The model keeps such atoms on top, for another dose to remove, so a real film may be less pure, or that solid. In the model all sites are alike, and each fragment and top has the best place that was found, so on this face every site can act as the step's edge, and the terraces have no paths of their own. As the precursor lands, a ligand already lets go of much of its hold on the metal, so its binding includes that, and its first barriers aren't those of the whole molecule. Whether a search finds such a form is partly chance, and can make similar precursors' binding differ by over 2 eV. The precursor's carbon has no sink in the model's main runs, so any that stays shuts the face, and limits the growth by assumption. A lack of deposition by the precursor alone, or a window's upper end, is therefore no sign that it's stable. In the other limit, if its carbon can also become graphite with no barrier, which may be too easy, the precursor alone first goes on depositing at 300 °C in rev-vdW-DF2. Only bare C atoms and chains become graphite, so any other fragments can jam the face, and delay that by over 100 K. At 325 °C in rev-vdW-DF2; 300 °C in optB88-vdW the cycles don't settle, but swing, and their mean is given. Such swings need the model's uniform layer, and may not be real.", "rev-vdW-DF2": 623.0, "r²SCAN+rVV10": 598.0, "optB88-vdW": 573.0}, {"member": "Rh(hfac)(CO)2", "note": "With shared crowding, 498 K. At 300 °C rev-vdW-DF2 favours solid C after Rh(hfac)(CO)2, by 0.79 eV an atom. The model keeps such atoms on top, for another dose to remove, so a real film may be less pure, or that solid. In the model all sites are alike, and each fragment and top has the best place that was found, so on this face every site can act as the step's edge, and the terraces have no paths of their own. As the precursor lands, a ligand already lets go of much of its hold on the metal, so its binding includes that, and its first barriers aren't those of the whole molecule. Whether a search finds such a form is partly chance, and can make similar precursors' binding differ by over 2 eV. The precursor's carbon has no sink in the model's main runs, so any that stays shuts the face, and limits the growth by assumption. A lack of deposition by the precursor alone, or a window's upper end, is therefore no sign that it's stable. In the other limit, if its carbon can also become graphite with no barrier, which may be too easy, the precursor alone still stops up to 650 °C in rev-vdW-DF2. Other residues, or fragments that don't reach bare C, can still shut the face, so that is no sign of stability either. Such swings need the model's uniform layer, and may not be real.", "rev-vdW-DF2": 448.0, "r²SCAN+rVV10": 473.0, "optB88-vdW": 448.0, "RPBE": 398.0}, {"member": "RhCp(CO)2", "note": "Perhaps lower in RPBE. With shared crowding, 323 K. The cycles already deposit from 548 K in rev-vdW-DF2 (solid C) and 523 K in optB88-vdW (solid C), and only the favouring of that solid keeps this from counting. How much of it would form wasn't calculated. At 350 °C rev-vdW-DF2 favours solid C after RhCp(CO)2, by 1.16 eV an atom. The model keeps such atoms on top, for another dose to remove, so a real film may be less pure, or that solid. In the model all sites are alike, and each fragment and top has the best place that was found, so on this face every site can act as the step's edge, and the terraces have no paths of their own. As the precursor lands, a ligand already lets go of much of its hold on the metal, so its binding includes that, and its first barriers aren't those of the whole molecule. Whether a search finds such a form is partly chance, and can make similar precursors' binding differ by over 2 eV. The precursor's carbon has no sink in the model's main runs, so any that stays shuts the face, and limits the growth by assumption. A lack of deposition by the precursor alone, or a window's upper end, is therefore no sign that it's stable. In the other limit, if its carbon can also become graphite with no barrier, which may be too easy, the precursor alone first goes on depositing at 350 °C in rev-vdW-DF2. Only bare C atoms and chains become graphite, so any other fragments can jam the face, and delay that by over 100 K. At 325 °C in r²SCAN+rVV10 the cycles don't settle, but swing, and their mean is given. Such swings need the model's uniform layer, and may not be real.", "rev-vdW-DF2": 573.0, "r²SCAN+rVV10": 548.0, "optB88-vdW": 573.0, "RPBE": 323.0}, {"member": "[RhCl(CO)2]2", "note": "Perhaps lower in rev-vdW-DF2, optB88-vdW and RPBE. In the model all sites are alike, and each fragment and top has the best place that was found, so on this face every site can act as the step's edge, and the terraces have no paths of their own. The precursor's carbon has no sink in the model's main runs, so any that stays shuts the face, and limits the growth by assumption. A lack of deposition by the precursor alone, or a window's upper end, is therefore no sign that it's stable. Only bare C atoms and chains become graphite, so any other fragments can jam the face, and delay that by over 100 K. RhCl3 (which is assumed to be as volatile as RhI3) leaves as fast as its vapour pressure in the model allows at 475 to 575 °C in rev-vdW-DF2; 550 to 650 °C in r²SCAN+rVV10; 525 to 650 °C in optB88-vdW. That rate is an upper bound, and the pressure can be several powers of ten off, so any etching, onset or end of growth there is unsure.", "rev-vdW-DF2": 323.0, "r²SCAN+rVV10": 348.0, "optB88-vdW": 323.0, "RPBE": 323.0}, {"member": "[RhCl(PF3)2]2", "note": "Perhaps lower in rev-vdW-DF2, r²SCAN+rVV10, optB88-vdW and RPBE. In the model all sites are alike, and each fragment and top has the best place that was found, so on this face every site can act as the step's edge, and the terraces have no paths of their own. RhCl3 (which is assumed to be as volatile as RhI3) leaves as fast as its vapour pressure in the model allows at 550 to 625 °C in r²SCAN+rVV10; 525 to 550 °C in optB88-vdW. That rate is an upper bound, and the pressure can be several powers of ten off, so any etching, onset or end of growth there is unsure. At 50 to 100 °C in r²SCAN+rVV10; 50 °C in optB88-vdW the face grows under a layer of RhCl3*, whose volatility is assumed and whose size is rough, so that growth may be false.", "rev-vdW-DF2": 323.0, "r²SCAN+rVV10": 323.0, "optB88-vdW": 323.0, "RPBE": 323.0}], "agreement": {"margin": 25.0, "all methods but RPBE": {"on_each_member's_sign": {"agree": 16, "disagree": 0}, "on_each_pair's_order": {"agree": 70, "disagree": 12, "too_close_to_tell": 38}}, "all methods": {"on_each_member's_sign": {"agree": 16, "disagree": 0}, "on_each_pair's_order": {"agree": 44, "disagree": 26, "too_close_to_tell": 50}}, "r²SCAN+rVV10 against rev-vdW-DF2": {"on_each_member's_sign": {"agree": 16, "disagree": 0}, "on_each_pair's_order": {"agree": 83, "disagree": 1, "too_close_to_tell": 36}, "mean_difference": -3.12, "mean_absolute_difference_as_percent_of_the_mean_size": 4.0, "mean_absolute_difference_in_changes_between_members_as_percent_of_their_mean_size": 23.6}, "optB88-vdW against rev-vdW-DF2": {"on_each_member's_sign": {"agree": 16, "disagree": 0}, "on_each_pair's_order": {"agree": 77, "disagree": 11, "too_close_to_tell": 32}, "mean_difference": 15.6, "mean_absolute_difference_as_percent_of_the_mean_size": 6.7, "mean_absolute_difference_in_changes_between_members_as_percent_of_their_mean_size": 45.5}, "RPBE against rev-vdW-DF2": {"on_each_member's_sign": {"agree": 10, "disagree": 0}, "on_each_pair's_order": {"agree": 6, "disagree": 14, "too_close_to_tell": 25}, "mean_difference": -97.5, "mean_absolute_difference_as_percent_of_the_mean_size": 27.3, "mean_absolute_difference_in_changes_between_members_as_percent_of_their_mean_size": 118.0}}}, {"quantity": "the lowest temperature at which the precursor by itself goes on depositing its metal, or a carbide, nitride, oxide or phosphide of it, in K", "methods_and_checks": ["Our own mean-field simulations of thermal ALD on one face of the film, every 25 °C from 50 to 650 °C, with rate constants from plane-wave DFT: rev-vdW-DF2's structures and vibrations, and each functional's single points. Doses are 10 Pa of the precursor for 2 s and 100 Pa of each co-reactant for 10 s. optB88-vdW is close kin to rev-vdW-DF2, and RPBE has no dispersion, which can give a molecule a false barrier to landing. The model has only the film's own surface and buries free carbon only where a quantity says so, so it can miss the decomposition that ends a real window. It assumes that by-products never return, so that an uphill cycle can run, that a dose of Si or B limits itself, and that just one layer of a compound film can react in a cycle, and mixes freely. It also assumes that H and a co-reactant's own species don't crowd the precursor's, though in DFT's layers they do. Many windows rest on that, so a note gives rev-vdW-DF2's value with shared crowding where it differs. Each cycle has its own list of steps, whose choice can change a carbon-bearing precursor's growth hundreds of times, and decide whether there is any. A full layer can jam, since a step's products need their whole size in it, which can give a false lack of growth. Growth counts as the film's where it's near its composition, the precursor doesn't go on depositing with its residues, and no one foreign solid stays favoured, with over one atom a nm² of its foreign elements on the face, through all the doses (in unlimited growth, the precursor's) of the last cycle, or of most of the last ones where they swing. One usually is after some dose, so a real film may be impure. Growth doesn't count as self-limited where a longer dose of the precursor, or of a co-reactant with Al or Zn, was found to raise the deposit steeply, to several layers. All four functionals put every checked deposition from a halide, a carbonyl or RuO4 too far uphill, by about half of its enthalpy's mean size, so a lack of growth, or etching, may be false even where they agree. This model missed our pass mark against published processes (70% of each outcome right, and temperatures within 50 K, better than guessing their median and 75% in order). So did an earlier version, whose cases guided its changes. It ran at its own doses, on flat faces, and is fitted to no case, but wasn't built blind to any. Growth counted, self-limited or not, at any temperature that the paper tried, unless one foreign solid stayed favoured. The figures are rev-vdW-DF2's. Its new cases are too few for a pass. Of 6 processes that grew the metal, it grew it in 3, but all of those are just old cases with one more dose. In 6 that grew an oxide or a nitride, it grew no metal, but nothing else either. For 7 precursors, its temperatures of decomposition were a mean 219 K from the published ones (42% of the absolute temperature; +162 K with its sign), or 120 K (23%; +40 K) if their carbon can become graphite, against 85 K for guessing their median. Many of the published ones are only upper bounds, and one is disputed. On the old cases, which are no test of the changes, it grew the metal in 19 of the 24 that did (RPBE in 4, and rev-vdW-DF2 in 2 if every adsorbate crowds every other), and wrongly in 3 of the 11 that didn't. It was off by 78 K (16%; +58 K) in 18 lowest reported temperatures of growth, against 47 K for guessing, and by 267 K (50%; +255 K) in 8 of decomposition, or 126 K (24%; +37 K) with graphite, against 86 K. Temperatures outside 50 to 650 °C count as those ends, and without graphite 9 of the 15 precursors didn't decompose below 650 °C. Most of the processes that grew the metal burn the ligands of Ru, Rh or Ir, and none confirms the model's growth from a chloride, or of a silicide or an aluminide. The model also missed our pass mark on published processes for Co, Cu, Ni, Pt, W and four nitrides, with no silicide or aluminide among them. They were listed beforehand, but the model was then changed after runs on closely related cycles, and a few weren't calculated. In rev-vdW-DF2 it grew the metal in 13 of 15 that did (7 if every adsorbate crowds every other, and 4 in RPBE), though two of those were only a Cu precursor's own decomposition. The count stayed at 13 until more of nitrogen's steps were added, which made it 14, but that came after these results had been seen, so the gain is no test. It grew the metal in just 2 of 12 more that had been set aside as poorer tests. It grew a conducting nitride in 2 of 10 that did, and only from 450 °C. Of 28 that gave an oxide, another nitride or nothing, it wrongly grew the conductor in 11 (4 with that crowding), and nothing in 14. With O₂ or O₃ as the only co-reactant, all 12 processes of Co, Cu, Ni and W really gave oxides, but it gave the metal in 7. It was off by a mean 122 K (23% of the absolute temperature; +89 K with its sign) in 11 lowest reported temperatures of growth, most of all on the nitrides, against 79 K for guessing their median. In 11 temperatures of decomposition, many only bounds and none on Cu or Ni, it was off by 264 K (51%; +264 K), or 135 K (26%; +84 K) with graphite, against 66 K. Those figures count as 650 °C the 2 that didn't grow below that, and the 7 that didn't decompose (1 with graphite)."], "members": [{"member": "Rh(C2H4)2(acac)", "note": "No temperature can be given in rev-vdW-DF2, r²SCAN+rVV10, optB88-vdW and RPBE. In the model all sites are alike, and each fragment and top has the best place that was found, so on this face every site can act as the step's edge, and the terraces have no paths of their own. The precursor's carbon has no sink in the model's main runs, so any that stays shuts the face, and limits the growth by assumption. A lack of deposition by the precursor alone, or a window's upper end, is therefore no sign that it's stable. Only bare C atoms and chains become graphite, so any other fragments can jam the face, and delay that by over 100 K. Near or below the simulated amounts of C*, DFT's layers rebuild the face or react, so their saturation is unsure, and a real face may go on reacting."}, {"member": "Rh(C2H4)2Cp", "note": "No temperature can be given in rev-vdW-DF2, r²SCAN+rVV10, optB88-vdW and RPBE. In the model all sites are alike, and each fragment and top has the best place that was found, so on this face every site can act as the step's edge, and the terraces have no paths of their own. As the precursor lands, a ligand already lets go of much of its hold on the metal, so its binding includes that, and its first barriers aren't those of the whole molecule. Whether a search finds such a form is partly chance, and can make similar precursors' binding differ by over 2 eV. The precursor's carbon has no sink in the model's main runs, so any that stays shuts the face, and limits the growth by assumption. A lack of deposition by the precursor alone, or a window's upper end, is therefore no sign that it's stable. In the other limit, if its carbon can also become graphite with no barrier, which may be too easy, the precursor alone first goes on depositing at 325 °C in rev-vdW-DF2. Only bare C atoms and chains become graphite, so any other fragments can jam the face, and delay that by over 100 K."}, {"member": "Rh(CH2CHCH2)(CO)2", "note": "With shared crowding, 523 K. In the model all sites are alike, and each fragment and top has the best place that was found, so on this face every site can act as the step's edge, and the terraces have no paths of their own. As the precursor lands, a ligand already lets go of much of its hold on the metal, so its binding includes that, and its first barriers aren't those of the whole molecule. Whether a search finds such a form is partly chance, and can make similar precursors' binding differ by over 2 eV. The precursor's carbon has no sink in the model's main runs, so any that stays shuts the face, and limits the growth by assumption. A lack of deposition by the precursor alone, or a window's upper end, is therefore no sign that it's stable. Only bare C atoms and chains become graphite, so any other fragments can jam the face, and delay that by over 100 K.", "rev-vdW-DF2": 723.0, "r²SCAN+rVV10": 748.0, "optB88-vdW": 548.0, "RPBE": 723.0}, {"member": "Rh(CH2CHCH2)3", "note": "No temperature can be given in rev-vdW-DF2, r²SCAN+rVV10, optB88-vdW and RPBE. With shared crowding, 873 K. In the model all sites are alike, and each fragment and top has the best place that was found, so on this face every site can act as the step's edge, and the terraces have no paths of their own. As the precursor lands, a ligand already lets go of much of its hold on the metal, so its binding includes that, and its first barriers aren't those of the whole molecule. Whether a search finds such a form is partly chance, and can make similar precursors' binding differ by over 2 eV. The precursor's carbon has no sink in the model's main runs, so any that stays shuts the face, and limits the growth by assumption. A lack of deposition by the precursor alone, or a window's upper end, is therefore no sign that it's stable. In the other limit, if its carbon can also become graphite with no barrier, which may be too easy, the precursor alone first goes on depositing at 225 °C in rev-vdW-DF2. Only bare C atoms and chains become graphite, so any other fragments can jam the face, and delay that by over 100 K."}, {"member": "Rh(CH2CHCHCH2)Cp", "note": "No temperature can be given in rev-vdW-DF2, r²SCAN+rVV10, optB88-vdW and RPBE. In the model all sites are alike, and each fragment and top has the best place that was found, so on this face every site can act as the step's edge, and the terraces have no paths of their own. As the precursor lands, a ligand already lets go of much of its hold on the metal, so its binding includes that, and its first barriers aren't those of the whole molecule. Whether a search finds such a form is partly chance, and can make similar precursors' binding differ by over 2 eV. The precursor's carbon has no sink in the model's main runs, so any that stays shuts the face, and limits the growth by assumption. A lack of deposition by the precursor alone, or a window's upper end, is therefore no sign that it's stable. In the other limit, if its carbon can also become graphite with no barrier, which may be too easy, the precursor alone first goes on depositing at 325 °C in rev-vdW-DF2. Only bare C atoms and chains become graphite, so any other fragments can jam the face, and delay that by over 100 K."}, {"member": "Rh(EtCp)(chd)", "note": "No temperature can be given in rev-vdW-DF2, r²SCAN+rVV10 and optB88-vdW. Perhaps lower in RPBE. At 100 and 450 to 650 °C in RPBE the deposit rises in step with the precursor's dose, though the precursor alone deposits almost nothing. That run has only the shared steps, and may crowd the precursor's own O, N or Si differently, so either result may be false. In the model all sites are alike, and each fragment and top has the best place that was found, so on this face every site can act as the step's edge, and the terraces have no paths of their own. As the precursor lands, a ligand already lets go of much of its hold on the metal, so its binding includes that, and its first barriers aren't those of the whole molecule. Whether a search finds such a form is partly chance, and can make similar precursors' binding differ by over 2 eV. The precursor's carbon has no sink in the model's main runs, so any that stays shuts the face, and limits the growth by assumption. A lack of deposition by the precursor alone, or a window's upper end, is therefore no sign that it's stable. Only bare C atoms and chains become graphite, so any other fragments can jam the face, and delay that by over 100 K.", "RPBE": 323.0}, {"member": "Rh(EtCp)(cod)", "note": "No temperature can be given in rev-vdW-DF2, r²SCAN+rVV10, optB88-vdW and RPBE. In the model all sites are alike, and each fragment and top has the best place that was found, so on this face every site can act as the step's edge, and the terraces have no paths of their own. As the precursor lands, a ligand already lets go of much of its hold on the metal, so its binding includes that, and its first barriers aren't those of the whole molecule. Whether a search finds such a form is partly chance, and can make similar precursors' binding differ by over 2 eV. The precursor's carbon has no sink in the model's main runs, so any that stays shuts the face, and limits the growth by assumption. A lack of deposition by the precursor alone, or a window's upper end, is therefore no sign that it's stable. Only bare C atoms and chains become graphite, so any other fragments can jam the face, and delay that by over 100 K."}, {"member": "Rh(MeCp)(chd)", "note": "No temperature can be given in r²SCAN+rVV10 and RPBE. Perhaps lower in optB88-vdW. With shared crowding, 323 K. At 475 °C in optB88-vdW the deposit rises in step with the precursor's dose, though the precursor alone deposits almost nothing. That run has only the shared steps, and may crowd the precursor's own O, N or Si differently, so either result may be false. In the model all sites are alike, and each fragment and top has the best place that was found, so on this face every site can act as the step's edge, and the terraces have no paths of their own. As the precursor lands, a ligand already lets go of much of its hold on the metal, so its binding includes that, and its first barriers aren't those of the whole molecule. Whether a search finds such a form is partly chance, and can make similar precursors' binding differ by over 2 eV. The precursor's carbon has no sink in the model's main runs, so any that stays shuts the face, and limits the growth by assumption. A lack of deposition by the precursor alone, or a window's upper end, is therefore no sign that it's stable. In the other limit, if its carbon can also become graphite with no barrier, which may be too easy, the precursor alone first goes on depositing at 100 °C in rev-vdW-DF2. Only bare C atoms and chains become graphite, so any other fragments can jam the face, and delay that by over 100 K.", "rev-vdW-DF2": 448.0, "optB88-vdW": 323.0}, {"member": "Rh(acac)(CO)2", "note": "No temperature can be given in rev-vdW-DF2, r²SCAN+rVV10, optB88-vdW and RPBE. In the model all sites are alike, and each fragment and top has the best place that was found, so on this face every site can act as the step's edge, and the terraces have no paths of their own. As the precursor lands, a ligand already lets go of much of its hold on the metal, so its binding includes that, and its first barriers aren't those of the whole molecule. Whether a search finds such a form is partly chance, and can make similar precursors' binding differ by over 2 eV. The precursor's carbon has no sink in the model's main runs, so any that stays shuts the face, and limits the growth by assumption. A lack of deposition by the precursor alone, or a window's upper end, is therefore no sign that it's stable. In the other limit, if its carbon can also become graphite with no barrier, which may be too easy, the precursor alone first goes on depositing at 125 °C in rev-vdW-DF2. Only bare C atoms and chains become graphite, so any other fragments can jam the face, and delay that by over 100 K. Near or below the simulated amounts of C*, DFT's layers rebuild the face or react, so their saturation is unsure, and a real face may go on reacting."}, {"member": "Rh(acac)(cod)", "note": "No temperature can be given in rev-vdW-DF2, r²SCAN+rVV10, optB88-vdW and RPBE. In the model all sites are alike, and each fragment and top has the best place that was found, so on this face every site can act as the step's edge, and the terraces have no paths of their own. As the precursor lands, a ligand already lets go of much of its hold on the metal, so its binding includes that, and its first barriers aren't those of the whole molecule. Whether a search finds such a form is partly chance, and can make similar precursors' binding differ by over 2 eV. The precursor's carbon has no sink in the model's main runs, so any that stays shuts the face, and limits the growth by assumption. A lack of deposition by the precursor alone, or a window's upper end, is therefore no sign that it's stable. Only bare C atoms and chains become graphite, so any other fragments can jam the face, and delay that by over 100 K."}, {"member": "Rh(acac)3", "note": "No temperature can be given in rev-vdW-DF2, r²SCAN+rVV10, optB88-vdW and RPBE. In the model all sites are alike, and each fragment and top has the best place that was found, so on this face every site can act as the step's edge, and the terraces have no paths of their own. The precursor's carbon has no sink in the model's main runs, so any that stays shuts the face, and limits the growth by assumption. A lack of deposition by the precursor alone, or a window's upper end, is therefore no sign that it's stable. Only bare C atoms and chains become graphite, so any other fragments can jam the face, and delay that by over 100 K. Near or below the simulated amounts of C*, DFT's layers rebuild the face or react, so their saturation is unsure, and a real face may go on reacting."}, {"member": "Rh(cod)Cp", "note": "No temperature can be given in rev-vdW-DF2, r²SCAN+rVV10, optB88-vdW and RPBE. In the model all sites are alike, and each fragment and top has the best place that was found, so on this face every site can act as the step's edge, and the terraces have no paths of their own. As the precursor lands, a ligand already lets go of much of its hold on the metal, so its binding includes that, and its first barriers aren't those of the whole molecule. Whether a search finds such a form is partly chance, and can make similar precursors' binding differ by over 2 eV. The precursor's carbon has no sink in the model's main runs, so any that stays shuts the face, and limits the growth by assumption. A lack of deposition by the precursor alone, or a window's upper end, is therefore no sign that it's stable. In the other limit, if its carbon can also become graphite with no barrier, which may be too easy, the precursor alone first goes on depositing at 300 °C in rev-vdW-DF2. Only bare C atoms and chains become graphite, so any other fragments can jam the face, and delay that by over 100 K."}, {"member": "Rh(hfac)(CO)2", "note": "No temperature can be given in rev-vdW-DF2, r²SCAN+rVV10, optB88-vdW and RPBE. In the model all sites are alike, and each fragment and top has the best place that was found, so on this face every site can act as the step's edge, and the terraces have no paths of their own. As the precursor lands, a ligand already lets go of much of its hold on the metal, so its binding includes that, and its first barriers aren't those of the whole molecule. Whether a search finds such a form is partly chance, and can make similar precursors' binding differ by over 2 eV. The precursor's carbon has no sink in the model's main runs, so any that stays shuts the face, and limits the growth by assumption. A lack of deposition by the precursor alone, or a window's upper end, is therefore no sign that it's stable. In the other limit, if its carbon can also become graphite with no barrier, which may be too easy, the precursor alone still stops up to 650 °C in rev-vdW-DF2. Other residues, or fragments that don't reach bare C, can still shut the face, so that is no sign of stability either."}, {"member": "RhCp(CO)2", "note": "No temperature can be given in rev-vdW-DF2, r²SCAN+rVV10, optB88-vdW and RPBE. With shared crowding, 698 K. In the model all sites are alike, and each fragment and top has the best place that was found, so on this face every site can act as the step's edge, and the terraces have no paths of their own. As the precursor lands, a ligand already lets go of much of its hold on the metal, so its binding includes that, and its first barriers aren't those of the whole molecule. Whether a search finds such a form is partly chance, and can make similar precursors' binding differ by over 2 eV. The precursor's carbon has no sink in the model's main runs, so any that stays shuts the face, and limits the growth by assumption. A lack of deposition by the precursor alone, or a window's upper end, is therefore no sign that it's stable. In the other limit, if its carbon can also become graphite with no barrier, which may be too easy, the precursor alone first goes on depositing at 350 °C in rev-vdW-DF2. Only bare C atoms and chains become graphite, so any other fragments can jam the face, and delay that by over 100 K."}, {"member": "[RhCl(CO)2]2", "note": "In the model all sites are alike, and each fragment and top has the best place that was found, so on this face every site can act as the step's edge, and the terraces have no paths of their own. The precursor's carbon has no sink in the model's main runs, so any that stays shuts the face, and limits the growth by assumption. A lack of deposition by the precursor alone, or a window's upper end, is therefore no sign that it's stable. Only bare C atoms and chains become graphite, so any other fragments can jam the face, and delay that by over 100 K. RhCl3 (which is assumed to be as volatile as RhI3) leaves as fast as its vapour pressure in the model allows at 475 to 575 °C in rev-vdW-DF2; 550 to 650 °C in r²SCAN+rVV10; 525 to 650 °C in optB88-vdW. That rate is an upper bound, and the pressure can be several powers of ten off, so any etching, onset or end of growth there is unsure.", "rev-vdW-DF2": 448.0, "r²SCAN+rVV10": 498.0, "optB88-vdW": 473.0, "RPBE": 423.0}, {"member": "[RhCl(PF3)2]2", "note": "In the model all sites are alike, and each fragment and top has the best place that was found, so on this face every site can act as the step's edge, and the terraces have no paths of their own. RhCl3 (which is assumed to be as volatile as RhI3) leaves as fast as its vapour pressure in the model allows at 550 to 625 °C in r²SCAN+rVV10; 525 to 550 °C in optB88-vdW. That rate is an upper bound, and the pressure can be several powers of ten off, so any etching, onset or end of growth there is unsure.", "rev-vdW-DF2": 573.0, "r²SCAN+rVV10": 648.0, "optB88-vdW": 573.0, "RPBE": 523.0}], "agreement": {"margin": 25.0, "all methods but RPBE": {"on_each_member's_sign": {"agree": 4, "disagree": 0}, "on_each_pair's_order": {"agree": 4, "disagree": 0, "too_close_to_tell": 2}}, "all methods": {"on_each_member's_sign": {"agree": 4, "disagree": 0}, "on_each_pair's_order": {"agree": 4, "disagree": 0, "too_close_to_tell": 2}}, "optB88-vdW against rev-vdW-DF2": {"on_each_member's_sign": {"agree": 4, "disagree": 0}, "on_each_pair's_order": {"agree": 4, "disagree": 0, "too_close_to_tell": 2}, "mean_difference": -68.8, "mean_absolute_difference_as_percent_of_the_mean_size": 14.8, "mean_absolute_difference_in_changes_between_members_as_percent_of_their_mean_size": 76.3}, "r²SCAN+rVV10 against rev-vdW-DF2": {"on_each_member's_sign": {"agree": 3, "disagree": 0}, "on_each_pair's_order": {"agree": 3, "disagree": 0}, "mean_difference": 50.0, "mean_absolute_difference_as_percent_of_the_mean_size": 8.6, "mean_absolute_difference_in_changes_between_members_as_percent_of_their_mean_size": 18.2}, "RPBE against rev-vdW-DF2": {"on_each_member's_sign": {"agree": 3, "disagree": 0}, "on_each_pair's_order": {"agree": 3, "disagree": 0}, "mean_difference": -25.0, "mean_absolute_difference_as_percent_of_the_mean_size": 4.3, "mean_absolute_difference_in_changes_between_members_as_percent_of_their_mean_size": 18.2}}}, {"quantity": "the lowest temperature at which one dose of the precursor by itself leaves a C atom a nm² in broken ligands, in K", "methods_and_checks": ["Our own mean-field simulations of thermal ALD on one face of the film, every 25 °C from 50 to 650 °C, with rate constants from plane-wave DFT: rev-vdW-DF2's structures and vibrations, and each functional's single points. Doses are 10 Pa of the precursor for 2 s and 100 Pa of each co-reactant for 10 s. optB88-vdW is close kin to rev-vdW-DF2, and RPBE has no dispersion, which can give a molecule a false barrier to landing. The model has only the film's own surface and buries free carbon only where a quantity says so, so it can miss the decomposition that ends a real window. It assumes that by-products never return, so that an uphill cycle can run, that a dose of Si or B limits itself, and that just one layer of a compound film can react in a cycle, and mixes freely. It also assumes that H and a co-reactant's own species don't crowd the precursor's, though in DFT's layers they do. Many windows rest on that, so a note gives rev-vdW-DF2's value with shared crowding where it differs. Each cycle has its own list of steps, whose choice can change a carbon-bearing precursor's growth hundreds of times, and decide whether there is any. A full layer can jam, since a step's products need their whole size in it, which can give a false lack of growth. Growth counts as the film's where it's near its composition, the precursor doesn't go on depositing with its residues, and no one foreign solid stays favoured, with over one atom a nm² of its foreign elements on the face, through all the doses (in unlimited growth, the precursor's) of the last cycle, or of most of the last ones where they swing. One usually is after some dose, so a real film may be impure. Growth doesn't count as self-limited where a longer dose of the precursor, or of a co-reactant with Al or Zn, was found to raise the deposit steeply, to several layers. All four functionals put every checked deposition from a halide, a carbonyl or RuO4 too far uphill, by about half of its enthalpy's mean size, so a lack of growth, or etching, may be false even where they agree. This model missed our pass mark against published processes (70% of each outcome right, and temperatures within 50 K, better than guessing their median and 75% in order). So did an earlier version, whose cases guided its changes. It ran at its own doses, on flat faces, and is fitted to no case, but wasn't built blind to any. Growth counted, self-limited or not, at any temperature that the paper tried, unless one foreign solid stayed favoured. The figures are rev-vdW-DF2's. Its new cases are too few for a pass. Of 6 processes that grew the metal, it grew it in 3, but all of those are just old cases with one more dose. In 6 that grew an oxide or a nitride, it grew no metal, but nothing else either. For 7 precursors, its temperatures of decomposition were a mean 219 K from the published ones (42% of the absolute temperature; +162 K with its sign), or 120 K (23%; +40 K) if their carbon can become graphite, against 85 K for guessing their median. Many of the published ones are only upper bounds, and one is disputed. On the old cases, which are no test of the changes, it grew the metal in 19 of the 24 that did (RPBE in 4, and rev-vdW-DF2 in 2 if every adsorbate crowds every other), and wrongly in 3 of the 11 that didn't. It was off by 78 K (16%; +58 K) in 18 lowest reported temperatures of growth, against 47 K for guessing, and by 267 K (50%; +255 K) in 8 of decomposition, or 126 K (24%; +37 K) with graphite, against 86 K. Temperatures outside 50 to 650 °C count as those ends, and without graphite 9 of the 15 precursors didn't decompose below 650 °C. Most of the processes that grew the metal burn the ligands of Ru, Rh or Ir, and none confirms the model's growth from a chloride, or of a silicide or an aluminide. The model also missed our pass mark on published processes for Co, Cu, Ni, Pt, W and four nitrides, with no silicide or aluminide among them. They were listed beforehand, but the model was then changed after runs on closely related cycles, and a few weren't calculated. In rev-vdW-DF2 it grew the metal in 13 of 15 that did (7 if every adsorbate crowds every other, and 4 in RPBE), though two of those were only a Cu precursor's own decomposition. The count stayed at 13 until more of nitrogen's steps were added, which made it 14, but that came after these results had been seen, so the gain is no test. It grew the metal in just 2 of 12 more that had been set aside as poorer tests. It grew a conducting nitride in 2 of 10 that did, and only from 450 °C. Of 28 that gave an oxide, another nitride or nothing, it wrongly grew the conductor in 11 (4 with that crowding), and nothing in 14. With O₂ or O₃ as the only co-reactant, all 12 processes of Co, Cu, Ni and W really gave oxides, but it gave the metal in 7. It was off by a mean 122 K (23% of the absolute temperature; +89 K with its sign) in 11 lowest reported temperatures of growth, most of all on the nitrides, against 79 K for guessing their median. In 11 temperatures of decomposition, many only bounds and none on Cu or Ni, it was off by 264 K (51%; +264 K), or 135 K (26%; +84 K) with graphite, against 66 K. Those figures count as 650 °C the 2 that didn't grow below that, and the 7 that didn't decompose (1 with graphite)."], "members": [{"member": "Rh(C2H4)2(acac)", "note": "None up to 923 K in RPBE. Perhaps lower in rev-vdW-DF2, r²SCAN+rVV10 and optB88-vdW. In the model all sites are alike, and each fragment and top has the best place that was found, so on this face every site can act as the step's edge, and the terraces have no paths of their own. The precursor's carbon has no sink in the model's main runs, so any that stays shuts the face, and limits the growth by assumption. A lack of deposition by the precursor alone, or a window's upper end, is therefore no sign that it's stable. Only bare C atoms and chains become graphite, so any other fragments can jam the face, and delay that by over 100 K. Near or below the simulated amounts of C*, DFT's layers rebuild the face or react, so their saturation is unsure, and a real face may go on reacting.", "rev-vdW-DF2": 323.0, "r²SCAN+rVV10": 323.0, "optB88-vdW": 323.0}, {"member": "Rh(C2H4)2Cp", "note": "Perhaps lower in rev-vdW-DF2, r²SCAN+rVV10, optB88-vdW and RPBE. In the model all sites are alike, and each fragment and top has the best place that was found, so on this face every site can act as the step's edge, and the terraces have no paths of their own. As the precursor lands, a ligand already lets go of much of its hold on the metal, so its binding includes that, and its first barriers aren't those of the whole molecule. Whether a search finds such a form is partly chance, and can make similar precursors' binding differ by over 2 eV. The precursor's carbon has no sink in the model's main runs, so any that stays shuts the face, and limits the growth by assumption. A lack of deposition by the precursor alone, or a window's upper end, is therefore no sign that it's stable. In the other limit, if its carbon can also become graphite with no barrier, which may be too easy, the precursor alone first goes on depositing at 325 °C in rev-vdW-DF2. Only bare C atoms and chains become graphite, so any other fragments can jam the face, and delay that by over 100 K.", "rev-vdW-DF2": 323.0, "r²SCAN+rVV10": 323.0, "optB88-vdW": 323.0, "RPBE": 323.0}, {"member": "Rh(CH2CHCH2)(CO)2", "note": "Perhaps lower in rev-vdW-DF2, r²SCAN+rVV10, optB88-vdW and RPBE. In the model all sites are alike, and each fragment and top has the best place that was found, so on this face every site can act as the step's edge, and the terraces have no paths of their own. As the precursor lands, a ligand already lets go of much of its hold on the metal, so its binding includes that, and its first barriers aren't those of the whole molecule. Whether a search finds such a form is partly chance, and can make similar precursors' binding differ by over 2 eV. The precursor's carbon has no sink in the model's main runs, so any that stays shuts the face, and limits the growth by assumption. A lack of deposition by the precursor alone, or a window's upper end, is therefore no sign that it's stable. Only bare C atoms and chains become graphite, so any other fragments can jam the face, and delay that by over 100 K.", "rev-vdW-DF2": 323.0, "r²SCAN+rVV10": 323.0, "optB88-vdW": 323.0, "RPBE": 323.0}, {"member": "Rh(CH2CHCH2)3", "note": "Perhaps lower in rev-vdW-DF2, r²SCAN+rVV10, optB88-vdW and RPBE. In the model all sites are alike, and each fragment and top has the best place that was found, so on this face every site can act as the step's edge, and the terraces have no paths of their own. As the precursor lands, a ligand already lets go of much of its hold on the metal, so its binding includes that, and its first barriers aren't those of the whole molecule. Whether a search finds such a form is partly chance, and can make similar precursors' binding differ by over 2 eV. The precursor's carbon has no sink in the model's main runs, so any that stays shuts the face, and limits the growth by assumption. A lack of deposition by the precursor alone, or a window's upper end, is therefore no sign that it's stable. In the other limit, if its carbon can also become graphite with no barrier, which may be too easy, the precursor alone first goes on depositing at 225 °C in rev-vdW-DF2. Only bare C atoms and chains become graphite, so any other fragments can jam the face, and delay that by over 100 K.", "rev-vdW-DF2": 323.0, "r²SCAN+rVV10": 323.0, "optB88-vdW": 323.0, "RPBE": 323.0}, {"member": "Rh(CH2CHCHCH2)Cp", "note": "Perhaps lower in rev-vdW-DF2, r²SCAN+rVV10 and optB88-vdW. In the model all sites are alike, and each fragment and top has the best place that was found, so on this face every site can act as the step's edge, and the terraces have no paths of their own. As the precursor lands, a ligand already lets go of much of its hold on the metal, so its binding includes that, and its first barriers aren't those of the whole molecule. Whether a search finds such a form is partly chance, and can make similar precursors' binding differ by over 2 eV. The precursor's carbon has no sink in the model's main runs, so any that stays shuts the face, and limits the growth by assumption. A lack of deposition by the precursor alone, or a window's upper end, is therefore no sign that it's stable. In the other limit, if its carbon can also become graphite with no barrier, which may be too easy, the precursor alone first goes on depositing at 325 °C in rev-vdW-DF2. Only bare C atoms and chains become graphite, so any other fragments can jam the face, and delay that by over 100 K.", "rev-vdW-DF2": 323.0, "r²SCAN+rVV10": 323.0, "optB88-vdW": 323.0, "RPBE": 348.0}, {"member": "Rh(EtCp)(chd)", "note": "Perhaps lower in rev-vdW-DF2, r²SCAN+rVV10, optB88-vdW and RPBE. At 100 and 450 to 650 °C in RPBE the deposit rises in step with the precursor's dose, though the precursor alone deposits almost nothing. That run has only the shared steps, and may crowd the precursor's own O, N or Si differently, so either result may be false. In the model all sites are alike, and each fragment and top has the best place that was found, so on this face every site can act as the step's edge, and the terraces have no paths of their own. As the precursor lands, a ligand already lets go of much of its hold on the metal, so its binding includes that, and its first barriers aren't those of the whole molecule. Whether a search finds such a form is partly chance, and can make similar precursors' binding differ by over 2 eV. The precursor's carbon has no sink in the model's main runs, so any that stays shuts the face, and limits the growth by assumption. A lack of deposition by the precursor alone, or a window's upper end, is therefore no sign that it's stable. Only bare C atoms and chains become graphite, so any other fragments can jam the face, and delay that by over 100 K.", "rev-vdW-DF2": 323.0, "r²SCAN+rVV10": 323.0, "optB88-vdW": 323.0, "RPBE": 323.0}, {"member": "Rh(EtCp)(cod)", "note": "None up to 923 K in RPBE. Perhaps lower in rev-vdW-DF2, r²SCAN+rVV10 and optB88-vdW. In the model all sites are alike, and each fragment and top has the best place that was found, so on this face every site can act as the step's edge, and the terraces have no paths of their own. As the precursor lands, a ligand already lets go of much of its hold on the metal, so its binding includes that, and its first barriers aren't those of the whole molecule. Whether a search finds such a form is partly chance, and can make similar precursors' binding differ by over 2 eV. The precursor's carbon has no sink in the model's main runs, so any that stays shuts the face, and limits the growth by assumption. A lack of deposition by the precursor alone, or a window's upper end, is therefore no sign that it's stable. Only bare C atoms and chains become graphite, so any other fragments can jam the face, and delay that by over 100 K.", "rev-vdW-DF2": 323.0, "r²SCAN+rVV10": 323.0, "optB88-vdW": 323.0}, {"member": "Rh(MeCp)(chd)", "note": "Perhaps lower in rev-vdW-DF2, r²SCAN+rVV10, optB88-vdW and RPBE. At 475 °C in optB88-vdW the deposit rises in step with the precursor's dose, though the precursor alone deposits almost nothing. That run has only the shared steps, and may crowd the precursor's own O, N or Si differently, so either result may be false. In the model all sites are alike, and each fragment and top has the best place that was found, so on this face every site can act as the step's edge, and the terraces have no paths of their own. As the precursor lands, a ligand already lets go of much of its hold on the metal, so its binding includes that, and its first barriers aren't those of the whole molecule. Whether a search finds such a form is partly chance, and can make similar precursors' binding differ by over 2 eV. The precursor's carbon has no sink in the model's main runs, so any that stays shuts the face, and limits the growth by assumption. A lack of deposition by the precursor alone, or a window's upper end, is therefore no sign that it's stable. In the other limit, if its carbon can also become graphite with no barrier, which may be too easy, the precursor alone first goes on depositing at 100 °C in rev-vdW-DF2. Only bare C atoms and chains become graphite, so any other fragments can jam the face, and delay that by over 100 K.", "rev-vdW-DF2": 323.0, "r²SCAN+rVV10": 323.0, "optB88-vdW": 323.0, "RPBE": 323.0}, {"member": "Rh(acac)(CO)2", "note": "Perhaps lower in rev-vdW-DF2, r²SCAN+rVV10, optB88-vdW and RPBE. In the model all sites are alike, and each fragment and top has the best place that was found, so on this face every site can act as the step's edge, and the terraces have no paths of their own. As the precursor lands, a ligand already lets go of much of its hold on the metal, so its binding includes that, and its first barriers aren't those of the whole molecule. Whether a search finds such a form is partly chance, and can make similar precursors' binding differ by over 2 eV. The precursor's carbon has no sink in the model's main runs, so any that stays shuts the face, and limits the growth by assumption. A lack of deposition by the precursor alone, or a window's upper end, is therefore no sign that it's stable. In the other limit, if its carbon can also become graphite with no barrier, which may be too easy, the precursor alone first goes on depositing at 125 °C in rev-vdW-DF2. Only bare C atoms and chains become graphite, so any other fragments can jam the face, and delay that by over 100 K. Near or below the simulated amounts of C*, DFT's layers rebuild the face or react, so their saturation is unsure, and a real face may go on reacting.", "rev-vdW-DF2": 323.0, "r²SCAN+rVV10": 323.0, "optB88-vdW": 323.0, "RPBE": 323.0}, {"member": "Rh(acac)(cod)", "note": "Perhaps lower in rev-vdW-DF2, r²SCAN+rVV10, optB88-vdW and RPBE. In the model all sites are alike, and each fragment and top has the best place that was found, so on this face every site can act as the step's edge, and the terraces have no paths of their own. As the precursor lands, a ligand already lets go of much of its hold on the metal, so its binding includes that, and its first barriers aren't those of the whole molecule. Whether a search finds such a form is partly chance, and can make similar precursors' binding differ by over 2 eV. The precursor's carbon has no sink in the model's main runs, so any that stays shuts the face, and limits the growth by assumption. A lack of deposition by the precursor alone, or a window's upper end, is therefore no sign that it's stable. Only bare C atoms and chains become graphite, so any other fragments can jam the face, and delay that by over 100 K.", "rev-vdW-DF2": 323.0, "r²SCAN+rVV10": 323.0, "optB88-vdW": 323.0, "RPBE": 323.0}, {"member": "Rh(acac)3", "note": "None up to 923 K in RPBE. Perhaps lower in rev-vdW-DF2, r²SCAN+rVV10 and optB88-vdW. In the model all sites are alike, and each fragment and top has the best place that was found, so on this face every site can act as the step's edge, and the terraces have no paths of their own. The precursor's carbon has no sink in the model's main runs, so any that stays shuts the face, and limits the growth by assumption. A lack of deposition by the precursor alone, or a window's upper end, is therefore no sign that it's stable. Only bare C atoms and chains become graphite, so any other fragments can jam the face, and delay that by over 100 K. Near or below the simulated amounts of C*, DFT's layers rebuild the face or react, so their saturation is unsure, and a real face may go on reacting.", "rev-vdW-DF2": 323.0, "r²SCAN+rVV10": 323.0, "optB88-vdW": 323.0}, {"member": "Rh(cod)Cp", "note": "None up to 923 K in RPBE. Perhaps lower in rev-vdW-DF2, r²SCAN+rVV10 and optB88-vdW. In the model all sites are alike, and each fragment and top has the best place that was found, so on this face every site can act as the step's edge, and the terraces have no paths of their own. As the precursor lands, a ligand already lets go of much of its hold on the metal, so its binding includes that, and its first barriers aren't those of the whole molecule. Whether a search finds such a form is partly chance, and can make similar precursors' binding differ by over 2 eV. The precursor's carbon has no sink in the model's main runs, so any that stays shuts the face, and limits the growth by assumption. A lack of deposition by the precursor alone, or a window's upper end, is therefore no sign that it's stable. In the other limit, if its carbon can also become graphite with no barrier, which may be too easy, the precursor alone first goes on depositing at 300 °C in rev-vdW-DF2. Only bare C atoms and chains become graphite, so any other fragments can jam the face, and delay that by over 100 K.", "rev-vdW-DF2": 323.0, "r²SCAN+rVV10": 323.0, "optB88-vdW": 323.0}, {"member": "Rh(hfac)(CO)2", "note": "Perhaps lower in rev-vdW-DF2, r²SCAN+rVV10, optB88-vdW and RPBE. In the model all sites are alike, and each fragment and top has the best place that was found, so on this face every site can act as the step's edge, and the terraces have no paths of their own. As the precursor lands, a ligand already lets go of much of its hold on the metal, so its binding includes that, and its first barriers aren't those of the whole molecule. Whether a search finds such a form is partly chance, and can make similar precursors' binding differ by over 2 eV. The precursor's carbon has no sink in the model's main runs, so any that stays shuts the face, and limits the growth by assumption. A lack of deposition by the precursor alone, or a window's upper end, is therefore no sign that it's stable. In the other limit, if its carbon can also become graphite with no barrier, which may be too easy, the precursor alone still stops up to 650 °C in rev-vdW-DF2. Other residues, or fragments that don't reach bare C, can still shut the face, so that is no sign of stability either.", "rev-vdW-DF2": 323.0, "r²SCAN+rVV10": 323.0, "optB88-vdW": 323.0, "RPBE": 323.0}, {"member": "RhCp(CO)2", "note": "Perhaps lower in rev-vdW-DF2, r²SCAN+rVV10 and optB88-vdW. In the model all sites are alike, and each fragment and top has the best place that was found, so on this face every site can act as the step's edge, and the terraces have no paths of their own. As the precursor lands, a ligand already lets go of much of its hold on the metal, so its binding includes that, and its first barriers aren't those of the whole molecule. Whether a search finds such a form is partly chance, and can make similar precursors' binding differ by over 2 eV. The precursor's carbon has no sink in the model's main runs, so any that stays shuts the face, and limits the growth by assumption. A lack of deposition by the precursor alone, or a window's upper end, is therefore no sign that it's stable. In the other limit, if its carbon can also become graphite with no barrier, which may be too easy, the precursor alone first goes on depositing at 350 °C in rev-vdW-DF2. Only bare C atoms and chains become graphite, so any other fragments can jam the face, and delay that by over 100 K.", "rev-vdW-DF2": 323.0, "r²SCAN+rVV10": 323.0, "optB88-vdW": 323.0, "RPBE": 373.0}, {"member": "[RhCl(CO)2]2", "note": "None up to 923 K in rev-vdW-DF2, r²SCAN+rVV10, optB88-vdW and RPBE. In the model all sites are alike, and each fragment and top has the best place that was found, so on this face every site can act as the step's edge, and the terraces have no paths of their own. The precursor's carbon has no sink in the model's main runs, so any that stays shuts the face, and limits the growth by assumption. A lack of deposition by the precursor alone, or a window's upper end, is therefore no sign that it's stable. Only bare C atoms and chains become graphite, so any other fragments can jam the face, and delay that by over 100 K. RhCl3 (which is assumed to be as volatile as RhI3) leaves as fast as its vapour pressure in the model allows at 475 to 575 °C in rev-vdW-DF2; 550 to 650 °C in r²SCAN+rVV10; 525 to 650 °C in optB88-vdW. That rate is an upper bound, and the pressure can be several powers of ten off, so any etching, onset or end of growth there is unsure."}], "agreement": {"margin": 25.0, "all methods but RPBE": {"on_each_member's_sign": {"agree": 14, "disagree": 0}, "on_each_pair's_order": {"agree": 0, "disagree": 0, "too_close_to_tell": 91}}, "all methods": {"on_each_member's_sign": {"agree": 14, "disagree": 0}, "on_each_pair's_order": {"agree": 0, "disagree": 0, "too_close_to_tell": 91}}, "r²SCAN+rVV10 against rev-vdW-DF2": {"on_each_member's_sign": {"agree": 14, "disagree": 0}, "on_each_pair's_order": {"agree": 0, "disagree": 0, "too_close_to_tell": 91}, "mean_difference": 0.0, "mean_absolute_difference_as_percent_of_the_mean_size": 0.0, "mean_absolute_difference_in_changes_between_members_as_percent_of_their_mean_size": null}, "optB88-vdW against rev-vdW-DF2": {"on_each_member's_sign": {"agree": 14, "disagree": 0}, "on_each_pair's_order": {"agree": 0, "disagree": 0, "too_close_to_tell": 91}, "mean_difference": 0.0, "mean_absolute_difference_as_percent_of_the_mean_size": 0.0, "mean_absolute_difference_in_changes_between_members_as_percent_of_their_mean_size": null}, "RPBE against rev-vdW-DF2": {"on_each_member's_sign": {"agree": 10, "disagree": 0}, "on_each_pair's_order": {"agree": 0, "disagree": 0, "too_close_to_tell": 45}, "mean_difference": 7.5, "mean_absolute_difference_as_percent_of_the_mean_size": 2.3, "mean_absolute_difference_in_changes_between_members_as_percent_of_their_mean_size": null}}}, {"quantity": "the lowest temperature at which the precursor by itself goes on depositing if its carbon can also become graphite with no barrier, in K", "methods_and_checks": ["Our own mean-field simulations of thermal ALD on one face of the film, every 25 °C from 50 to 650 °C, with rate constants from plane-wave DFT: rev-vdW-DF2's structures and vibrations, and each functional's single points. Doses are 10 Pa of the precursor for 2 s and 100 Pa of each co-reactant for 10 s. optB88-vdW is close kin to rev-vdW-DF2, and RPBE has no dispersion, which can give a molecule a false barrier to landing. The model has only the film's own surface and buries free carbon only where a quantity says so, so it can miss the decomposition that ends a real window. It assumes that by-products never return, so that an uphill cycle can run, that a dose of Si or B limits itself, and that just one layer of a compound film can react in a cycle, and mixes freely. It also assumes that H and a co-reactant's own species don't crowd the precursor's, though in DFT's layers they do. Many windows rest on that, so a note gives rev-vdW-DF2's value with shared crowding where it differs. Each cycle has its own list of steps, whose choice can change a carbon-bearing precursor's growth hundreds of times, and decide whether there is any. A full layer can jam, since a step's products need their whole size in it, which can give a false lack of growth. Growth counts as the film's where it's near its composition, the precursor doesn't go on depositing with its residues, and no one foreign solid stays favoured, with over one atom a nm² of its foreign elements on the face, through all the doses (in unlimited growth, the precursor's) of the last cycle, or of most of the last ones where they swing. One usually is after some dose, so a real film may be impure. Growth doesn't count as self-limited where a longer dose of the precursor, or of a co-reactant with Al or Zn, was found to raise the deposit steeply, to several layers. All four functionals put every checked deposition from a halide, a carbonyl or RuO4 too far uphill, by about half of its enthalpy's mean size, so a lack of growth, or etching, may be false even where they agree. This model missed our pass mark against published processes (70% of each outcome right, and temperatures within 50 K, better than guessing their median and 75% in order). So did an earlier version, whose cases guided its changes. It ran at its own doses, on flat faces, and is fitted to no case, but wasn't built blind to any. Growth counted, self-limited or not, at any temperature that the paper tried, unless one foreign solid stayed favoured. The figures are rev-vdW-DF2's. Its new cases are too few for a pass. Of 6 processes that grew the metal, it grew it in 3, but all of those are just old cases with one more dose. In 6 that grew an oxide or a nitride, it grew no metal, but nothing else either. For 7 precursors, its temperatures of decomposition were a mean 219 K from the published ones (42% of the absolute temperature; +162 K with its sign), or 120 K (23%; +40 K) if their carbon can become graphite, against 85 K for guessing their median. Many of the published ones are only upper bounds, and one is disputed. On the old cases, which are no test of the changes, it grew the metal in 19 of the 24 that did (RPBE in 4, and rev-vdW-DF2 in 2 if every adsorbate crowds every other), and wrongly in 3 of the 11 that didn't. It was off by 78 K (16%; +58 K) in 18 lowest reported temperatures of growth, against 47 K for guessing, and by 267 K (50%; +255 K) in 8 of decomposition, or 126 K (24%; +37 K) with graphite, against 86 K. Temperatures outside 50 to 650 °C count as those ends, and without graphite 9 of the 15 precursors didn't decompose below 650 °C. Most of the processes that grew the metal burn the ligands of Ru, Rh or Ir, and none confirms the model's growth from a chloride, or of a silicide or an aluminide. The model also missed our pass mark on published processes for Co, Cu, Ni, Pt, W and four nitrides, with no silicide or aluminide among them. They were listed beforehand, but the model was then changed after runs on closely related cycles, and a few weren't calculated. In rev-vdW-DF2 it grew the metal in 13 of 15 that did (7 if every adsorbate crowds every other, and 4 in RPBE), though two of those were only a Cu precursor's own decomposition. The count stayed at 13 until more of nitrogen's steps were added, which made it 14, but that came after these results had been seen, so the gain is no test. It grew the metal in just 2 of 12 more that had been set aside as poorer tests. It grew a conducting nitride in 2 of 10 that did, and only from 450 °C. Of 28 that gave an oxide, another nitride or nothing, it wrongly grew the conductor in 11 (4 with that crowding), and nothing in 14. With O₂ or O₃ as the only co-reactant, all 12 processes of Co, Cu, Ni and W really gave oxides, but it gave the metal in 7. It was off by a mean 122 K (23% of the absolute temperature; +89 K with its sign) in 11 lowest reported temperatures of growth, most of all on the nitrides, against 79 K for guessing their median. In 11 temperatures of decomposition, many only bounds and none on Cu or Ni, it was off by 264 K (51%; +264 K), or 135 K (26%; +84 K) with graphite, against 66 K. Those figures count as 650 °C the 2 that didn't grow below that, and the 7 that didn't decompose (1 with graphite)."], "members": [{"member": "Rh(C2H4)2(acac)", "note": "No temperature can be given in RPBE. In the model all sites are alike, and each fragment and top has the best place that was found, so on this face every site can act as the step's edge, and the terraces have no paths of their own. The precursor's carbon has no sink in the model's main runs, so any that stays shuts the face, and limits the growth by assumption. A lack of deposition by the precursor alone, or a window's upper end, is therefore no sign that it's stable. Only bare C atoms and chains become graphite, so any other fragments can jam the face, and delay that by over 100 K. Near or below the simulated amounts of C*, DFT's layers rebuild the face or react, so their saturation is unsure, and a real face may go on reacting.", "rev-vdW-DF2": 423.0, "r²SCAN+rVV10": 448.0, "optB88-vdW": 423.0}, {"member": "Rh(C2H4)2Cp", "note": "With shared crowding, 473 K. In the model all sites are alike, and each fragment and top has the best place that was found, so on this face every site can act as the step's edge, and the terraces have no paths of their own. As the precursor lands, a ligand already lets go of much of its hold on the metal, so its binding includes that, and its first barriers aren't those of the whole molecule. Whether a search finds such a form is partly chance, and can make similar precursors' binding differ by over 2 eV. The precursor's carbon has no sink in the model's main runs, so any that stays shuts the face, and limits the growth by assumption. A lack of deposition by the precursor alone, or a window's upper end, is therefore no sign that it's stable. In the other limit, if its carbon can also become graphite with no barrier, which may be too easy, the precursor alone first goes on depositing at 325 °C in rev-vdW-DF2. Only bare C atoms and chains become graphite, so any other fragments can jam the face, and delay that by over 100 K.", "rev-vdW-DF2": 598.0, "r²SCAN+rVV10": 648.0, "optB88-vdW": 623.0, "RPBE": 448.0}, {"member": "Rh(CH2CHCH2)(CO)2", "note": "In the model all sites are alike, and each fragment and top has the best place that was found, so on this face every site can act as the step's edge, and the terraces have no paths of their own. As the precursor lands, a ligand already lets go of much of its hold on the metal, so its binding includes that, and its first barriers aren't those of the whole molecule. Whether a search finds such a form is partly chance, and can make similar precursors' binding differ by over 2 eV. The precursor's carbon has no sink in the model's main runs, so any that stays shuts the face, and limits the growth by assumption. A lack of deposition by the precursor alone, or a window's upper end, is therefore no sign that it's stable. Only bare C atoms and chains become graphite, so any other fragments can jam the face, and delay that by over 100 K.", "rev-vdW-DF2": 473.0, "r²SCAN+rVV10": 473.0, "optB88-vdW": 498.0, "RPBE": 448.0}, {"member": "Rh(CH2CHCH2)3", "note": "In the model all sites are alike, and each fragment and top has the best place that was found, so on this face every site can act as the step's edge, and the terraces have no paths of their own. As the precursor lands, a ligand already lets go of much of its hold on the metal, so its binding includes that, and its first barriers aren't those of the whole molecule. Whether a search finds such a form is partly chance, and can make similar precursors' binding differ by over 2 eV. The precursor's carbon has no sink in the model's main runs, so any that stays shuts the face, and limits the growth by assumption. A lack of deposition by the precursor alone, or a window's upper end, is therefore no sign that it's stable. In the other limit, if its carbon can also become graphite with no barrier, which may be too easy, the precursor alone first goes on depositing at 225 °C in rev-vdW-DF2. Only bare C atoms and chains become graphite, so any other fragments can jam the face, and delay that by over 100 K.", "rev-vdW-DF2": 498.0, "r²SCAN+rVV10": 498.0, "optB88-vdW": 523.0, "RPBE": 473.0}, {"member": "Rh(CH2CHCHCH2)Cp", "note": "With shared crowding, 473 K. In the model all sites are alike, and each fragment and top has the best place that was found, so on this face every site can act as the step's edge, and the terraces have no paths of their own. As the precursor lands, a ligand already lets go of much of its hold on the metal, so its binding includes that, and its first barriers aren't those of the whole molecule. Whether a search finds such a form is partly chance, and can make similar precursors' binding differ by over 2 eV. The precursor's carbon has no sink in the model's main runs, so any that stays shuts the face, and limits the growth by assumption. A lack of deposition by the precursor alone, or a window's upper end, is therefore no sign that it's stable. In the other limit, if its carbon can also become graphite with no barrier, which may be too easy, the precursor alone first goes on depositing at 325 °C in rev-vdW-DF2. Only bare C atoms and chains become graphite, so any other fragments can jam the face, and delay that by over 100 K.", "rev-vdW-DF2": 598.0, "r²SCAN+rVV10": 648.0, "optB88-vdW": 623.0, "RPBE": 523.0}, {"member": "Rh(EtCp)(chd)", "note": "Perhaps lower in RPBE. At 100 and 450 to 650 °C in RPBE the deposit rises in step with the precursor's dose, though the precursor alone deposits almost nothing. That run has only the shared steps, and may crowd the precursor's own O, N or Si differently, so either result may be false. In the model all sites are alike, and each fragment and top has the best place that was found, so on this face every site can act as the step's edge, and the terraces have no paths of their own. As the precursor lands, a ligand already lets go of much of its hold on the metal, so its binding includes that, and its first barriers aren't those of the whole molecule. Whether a search finds such a form is partly chance, and can make similar precursors' binding differ by over 2 eV. The precursor's carbon has no sink in the model's main runs, so any that stays shuts the face, and limits the growth by assumption. A lack of deposition by the precursor alone, or a window's upper end, is therefore no sign that it's stable. Only bare C atoms and chains become graphite, so any other fragments can jam the face, and delay that by over 100 K.", "rev-vdW-DF2": 548.0, "r²SCAN+rVV10": 573.0, "optB88-vdW": 548.0, "RPBE": 323.0}, {"member": "Rh(EtCp)(cod)", "note": "No temperature can be given in RPBE. In the model all sites are alike, and each fragment and top has the best place that was found, so on this face every site can act as the step's edge, and the terraces have no paths of their own. As the precursor lands, a ligand already lets go of much of its hold on the metal, so its binding includes that, and its first barriers aren't those of the whole molecule. Whether a search finds such a form is partly chance, and can make similar precursors' binding differ by over 2 eV. The precursor's carbon has no sink in the model's main runs, so any that stays shuts the face, and limits the growth by assumption. A lack of deposition by the precursor alone, or a window's upper end, is therefore no sign that it's stable. Only bare C atoms and chains become graphite, so any other fragments can jam the face, and delay that by over 100 K.", "rev-vdW-DF2": 548.0, "r²SCAN+rVV10": 573.0, "optB88-vdW": 548.0}, {"member": "Rh(MeCp)(chd)", "note": "No temperature can be given in RPBE. Perhaps lower in optB88-vdW. With shared crowding, 323 K. At 475 °C in optB88-vdW the deposit rises in step with the precursor's dose, though the precursor alone deposits almost nothing. That run has only the shared steps, and may crowd the precursor's own O, N or Si differently, so either result may be false. In the model all sites are alike, and each fragment and top has the best place that was found, so on this face every site can act as the step's edge, and the terraces have no paths of their own. As the precursor lands, a ligand already lets go of much of its hold on the metal, so its binding includes that, and its first barriers aren't those of the whole molecule. Whether a search finds such a form is partly chance, and can make similar precursors' binding differ by over 2 eV. The precursor's carbon has no sink in the model's main runs, so any that stays shuts the face, and limits the growth by assumption. A lack of deposition by the precursor alone, or a window's upper end, is therefore no sign that it's stable. In the other limit, if its carbon can also become graphite with no barrier, which may be too easy, the precursor alone first goes on depositing at 100 °C in rev-vdW-DF2. Only bare C atoms and chains become graphite, so any other fragments can jam the face, and delay that by over 100 K.", "rev-vdW-DF2": 373.0, "r²SCAN+rVV10": 548.0, "optB88-vdW": 323.0}, {"member": "Rh(acac)(CO)2", "note": "In the model all sites are alike, and each fragment and top has the best place that was found, so on this face every site can act as the step's edge, and the terraces have no paths of their own. As the precursor lands, a ligand already lets go of much of its hold on the metal, so its binding includes that, and its first barriers aren't those of the whole molecule. Whether a search finds such a form is partly chance, and can make similar precursors' binding differ by over 2 eV. The precursor's carbon has no sink in the model's main runs, so any that stays shuts the face, and limits the growth by assumption. A lack of deposition by the precursor alone, or a window's upper end, is therefore no sign that it's stable. In the other limit, if its carbon can also become graphite with no barrier, which may be too easy, the precursor alone first goes on depositing at 125 °C in rev-vdW-DF2. Only bare C atoms and chains become graphite, so any other fragments can jam the face, and delay that by over 100 K. Near or below the simulated amounts of C*, DFT's layers rebuild the face or react, so their saturation is unsure, and a real face may go on reacting.", "rev-vdW-DF2": 398.0, "r²SCAN+rVV10": 423.0, "optB88-vdW": 423.0, "RPBE": 398.0}, {"member": "Rh(acac)(cod)", "note": "No temperature can be given in RPBE. In the model all sites are alike, and each fragment and top has the best place that was found, so on this face every site can act as the step's edge, and the terraces have no paths of their own. As the precursor lands, a ligand already lets go of much of its hold on the metal, so its binding includes that, and its first barriers aren't those of the whole molecule. Whether a search finds such a form is partly chance, and can make similar precursors' binding differ by over 2 eV. The precursor's carbon has no sink in the model's main runs, so any that stays shuts the face, and limits the growth by assumption. A lack of deposition by the precursor alone, or a window's upper end, is therefore no sign that it's stable. Only bare C atoms and chains become graphite, so any other fragments can jam the face, and delay that by over 100 K.", "rev-vdW-DF2": 548.0, "r²SCAN+rVV10": 623.0, "optB88-vdW": 523.0}, {"member": "Rh(acac)3", "note": "No temperature can be given in RPBE. In the model all sites are alike, and each fragment and top has the best place that was found, so on this face every site can act as the step's edge, and the terraces have no paths of their own. The precursor's carbon has no sink in the model's main runs, so any that stays shuts the face, and limits the growth by assumption. A lack of deposition by the precursor alone, or a window's upper end, is therefore no sign that it's stable. Only bare C atoms and chains become graphite, so any other fragments can jam the face, and delay that by over 100 K. Near or below the simulated amounts of C*, DFT's layers rebuild the face or react, so their saturation is unsure, and a real face may go on reacting.", "rev-vdW-DF2": 473.0, "r²SCAN+rVV10": 523.0, "optB88-vdW": 473.0}, {"member": "Rh(cod)Cp", "note": "No temperature can be given in RPBE. With shared crowding, 598 K. In the model all sites are alike, and each fragment and top has the best place that was found, so on this face every site can act as the step's edge, and the terraces have no paths of their own. As the precursor lands, a ligand already lets go of much of its hold on the metal, so its binding includes that, and its first barriers aren't those of the whole molecule. Whether a search finds such a form is partly chance, and can make similar precursors' binding differ by over 2 eV. The precursor's carbon has no sink in the model's main runs, so any that stays shuts the face, and limits the growth by assumption. A lack of deposition by the precursor alone, or a window's upper end, is therefore no sign that it's stable. In the other limit, if its carbon can also become graphite with no barrier, which may be too easy, the precursor alone first goes on depositing at 300 °C in rev-vdW-DF2. Only bare C atoms and chains become graphite, so any other fragments can jam the face, and delay that by over 100 K.", "rev-vdW-DF2": 573.0, "r²SCAN+rVV10": 623.0, "optB88-vdW": 598.0}, {"member": "Rh(hfac)(CO)2", "note": "No temperature can be given in rev-vdW-DF2, optB88-vdW and RPBE. In the model all sites are alike, and each fragment and top has the best place that was found, so on this face every site can act as the step's edge, and the terraces have no paths of their own. As the precursor lands, a ligand already lets go of much of its hold on the metal, so its binding includes that, and its first barriers aren't those of the whole molecule. Whether a search finds such a form is partly chance, and can make similar precursors' binding differ by over 2 eV. The precursor's carbon has no sink in the model's main runs, so any that stays shuts the face, and limits the growth by assumption. A lack of deposition by the precursor alone, or a window's upper end, is therefore no sign that it's stable. In the other limit, if its carbon can also become graphite with no barrier, which may be too easy, the precursor alone still stops up to 650 °C in rev-vdW-DF2. Other residues, or fragments that don't reach bare C, can still shut the face, so that is no sign of stability either.", "r²SCAN+rVV10": 923.0}, {"member": "RhCp(CO)2", "note": "With shared crowding, 498 K. In the model all sites are alike, and each fragment and top has the best place that was found, so on this face every site can act as the step's edge, and the terraces have no paths of their own. As the precursor lands, a ligand already lets go of much of its hold on the metal, so its binding includes that, and its first barriers aren't those of the whole molecule. Whether a search finds such a form is partly chance, and can make similar precursors' binding differ by over 2 eV. The precursor's carbon has no sink in the model's main runs, so any that stays shuts the face, and limits the growth by assumption. A lack of deposition by the precursor alone, or a window's upper end, is therefore no sign that it's stable. In the other limit, if its carbon can also become graphite with no barrier, which may be too easy, the precursor alone first goes on depositing at 350 °C in rev-vdW-DF2. Only bare C atoms and chains become graphite, so any other fragments can jam the face, and delay that by over 100 K.", "rev-vdW-DF2": 623.0, "r²SCAN+rVV10": 673.0, "optB88-vdW": 623.0, "RPBE": 573.0}, {"member": "[RhCl(CO)2]2", "note": "In the model all sites are alike, and each fragment and top has the best place that was found, so on this face every site can act as the step's edge, and the terraces have no paths of their own. The precursor's carbon has no sink in the model's main runs, so any that stays shuts the face, and limits the growth by assumption. A lack of deposition by the precursor alone, or a window's upper end, is therefore no sign that it's stable. Only bare C atoms and chains become graphite, so any other fragments can jam the face, and delay that by over 100 K. RhCl3 (which is assumed to be as volatile as RhI3) leaves as fast as its vapour pressure in the model allows at 475 to 575 °C in rev-vdW-DF2; 550 to 650 °C in r²SCAN+rVV10; 525 to 650 °C in optB88-vdW. That rate is an upper bound, and the pressure can be several powers of ten off, so any etching, onset or end of growth there is unsure.", "rev-vdW-DF2": 448.0, "r²SCAN+rVV10": 498.0, "optB88-vdW": 473.0, "RPBE": 423.0}], "agreement": {"margin": 25.0, "all methods but RPBE": {"on_each_member's_sign": {"agree": 14, "disagree": 0}, "on_each_pair's_order": {"agree": 56, "disagree": 5, "too_close_to_tell": 30}}, "all methods": {"on_each_member's_sign": {"agree": 14, "disagree": 0}, "on_each_pair's_order": {"agree": 49, "disagree": 9, "too_close_to_tell": 33}}, "rev-vdW-DF2 against r²SCAN+rVV10": {"on_each_member's_sign": {"agree": 14, "disagree": 0}, "on_each_pair's_order": {"agree": 61, "disagree": 4, "too_close_to_tell": 26}, "mean_difference": -46.4, "mean_absolute_difference_as_percent_of_the_mean_size": 8.4, "mean_absolute_difference_in_changes_between_members_as_percent_of_their_mean_size": 42.5}, "optB88-vdW against r²SCAN+rVV10": {"on_each_member's_sign": {"agree": 14, "disagree": 0}, "on_each_pair's_order": {"agree": 59, "disagree": 5, "too_close_to_tell": 27}, "mean_difference": -39.3, "mean_absolute_difference_as_percent_of_the_mean_size": 8.4, "mean_absolute_difference_in_changes_between_members_as_percent_of_their_mean_size": 60.3}, "RPBE against r²SCAN+rVV10": {"on_each_member's_sign": {"agree": 8, "disagree": 0}, "on_each_pair's_order": {"agree": 14, "disagree": 4, "too_close_to_tell": 10}, "mean_difference": -103.0, "mean_absolute_difference_as_percent_of_the_mean_size": 18.6, "mean_absolute_difference_in_changes_between_members_as_percent_of_their_mean_size": 88.1}}}, {"quantity": "the width of the film's window of self-limited growth up to 400 °C, in K (25 for each temperature in it)", "methods_and_checks": ["Our own mean-field simulations of thermal ALD on one face of the film, every 25 °C from 50 to 650 °C, with rate constants from plane-wave DFT: rev-vdW-DF2's structures and vibrations, and each functional's single points. Doses are 10 Pa of the precursor for 2 s and 100 Pa of each co-reactant for 10 s. optB88-vdW is close kin to rev-vdW-DF2, and RPBE has no dispersion, which can give a molecule a false barrier to landing. The model has only the film's own surface and buries free carbon only where a quantity says so, so it can miss the decomposition that ends a real window. It assumes that by-products never return, so that an uphill cycle can run, that a dose of Si or B limits itself, and that just one layer of a compound film can react in a cycle, and mixes freely. It also assumes that H and a co-reactant's own species don't crowd the precursor's, though in DFT's layers they do. Many windows rest on that, so a note gives rev-vdW-DF2's value with shared crowding where it differs. Each cycle has its own list of steps, whose choice can change a carbon-bearing precursor's growth hundreds of times, and decide whether there is any. A full layer can jam, since a step's products need their whole size in it, which can give a false lack of growth. Growth counts as the film's where it's near its composition, the precursor doesn't go on depositing with its residues, and no one foreign solid stays favoured, with over one atom a nm² of its foreign elements on the face, through all the doses (in unlimited growth, the precursor's) of the last cycle, or of most of the last ones where they swing. One usually is after some dose, so a real film may be impure. Growth doesn't count as self-limited where a longer dose of the precursor, or of a co-reactant with Al or Zn, was found to raise the deposit steeply, to several layers. All four functionals put every checked deposition from a halide, a carbonyl or RuO4 too far uphill, by about half of its enthalpy's mean size, so a lack of growth, or etching, may be false even where they agree. This model missed our pass mark against published processes (70% of each outcome right, and temperatures within 50 K, better than guessing their median and 75% in order). So did an earlier version, whose cases guided its changes. It ran at its own doses, on flat faces, and is fitted to no case, but wasn't built blind to any. Growth counted, self-limited or not, at any temperature that the paper tried, unless one foreign solid stayed favoured. The figures are rev-vdW-DF2's. Its new cases are too few for a pass. Of 6 processes that grew the metal, it grew it in 3, but all of those are just old cases with one more dose. In 6 that grew an oxide or a nitride, it grew no metal, but nothing else either. For 7 precursors, its temperatures of decomposition were a mean 219 K from the published ones (42% of the absolute temperature; +162 K with its sign), or 120 K (23%; +40 K) if their carbon can become graphite, against 85 K for guessing their median. Many of the published ones are only upper bounds, and one is disputed. On the old cases, which are no test of the changes, it grew the metal in 19 of the 24 that did (RPBE in 4, and rev-vdW-DF2 in 2 if every adsorbate crowds every other), and wrongly in 3 of the 11 that didn't. It was off by 78 K (16%; +58 K) in 18 lowest reported temperatures of growth, against 47 K for guessing, and by 267 K (50%; +255 K) in 8 of decomposition, or 126 K (24%; +37 K) with graphite, against 86 K. Temperatures outside 50 to 650 °C count as those ends, and without graphite 9 of the 15 precursors didn't decompose below 650 °C. Most of the processes that grew the metal burn the ligands of Ru, Rh or Ir, and none confirms the model's growth from a chloride, or of a silicide or an aluminide. The model also missed our pass mark on published processes for Co, Cu, Ni, Pt, W and four nitrides, with no silicide or aluminide among them. They were listed beforehand, but the model was then changed after runs on closely related cycles, and a few weren't calculated. In rev-vdW-DF2 it grew the metal in 13 of 15 that did (7 if every adsorbate crowds every other, and 4 in RPBE), though two of those were only a Cu precursor's own decomposition. The count stayed at 13 until more of nitrogen's steps were added, which made it 14, but that came after these results had been seen, so the gain is no test. It grew the metal in just 2 of 12 more that had been set aside as poorer tests. It grew a conducting nitride in 2 of 10 that did, and only from 450 °C. Of 28 that gave an oxide, another nitride or nothing, it wrongly grew the conductor in 11 (4 with that crowding), and nothing in 14. With O₂ or O₃ as the only co-reactant, all 12 processes of Co, Cu, Ni and W really gave oxides, but it gave the metal in 7. It was off by a mean 122 K (23% of the absolute temperature; +89 K with its sign) in 11 lowest reported temperatures of growth, most of all on the nitrides, against 79 K for guessing their median. In 11 temperatures of decomposition, many only bounds and none on Cu or Ni, it was off by 264 K (51%; +264 K), or 135 K (26%; +84 K) with graphite, against 66 K. Those figures count as 650 °C the 2 that didn't grow below that, and the 7 that didn't decompose (1 with graphite)."], "members": [{"member": "Rh(C2H4)2(acac)", "note": "With shared crowding, 250 K. The precursor's own deposition leaves 0 K of rev-vdW-DF2's window if its carbon can also become graphite with no barrier. The model keeps such atoms on top, for another dose to remove, so a real film may be less pure, or that solid. In the model all sites are alike, and each fragment and top has the best place that was found, so on this face every site can act as the step's edge, and the terraces have no paths of their own. The precursor's carbon has no sink in the model's main runs, so any that stays shuts the face, and limits the growth by assumption. A lack of deposition by the precursor alone, or a window's upper end, is therefore no sign that it's stable. Only bare C atoms and chains become graphite, so any other fragments can jam the face, and delay that by over 100 K. At 100 °C in optB88-vdW the cycles don't settle, but swing, and their mean is given. Such swings need the model's uniform layer, and may not be real. Near or below the simulated amounts of C*, DFT's layers rebuild the face or react, so their saturation is unsure, and a real face may go on reacting.", "optB88-vdW": 250.0, "RPBE": 0.0}, {"member": "Rh(C2H4)2Cp", "note": "With shared crowding, 0 K. The precursor's own deposition leaves 25 K of rev-vdW-DF2's window if its carbon can also become graphite with no barrier. At 350 °C rev-vdW-DF2 favours solid C after Rh(C2H4)2Cp, by 0.97 eV an atom. The model keeps such atoms on top, for another dose to remove, so a real film may be less pure, or that solid. In the model all sites are alike, and each fragment and top has the best place that was found, so on this face every site can act as the step's edge, and the terraces have no paths of their own. As the precursor lands, a ligand already lets go of much of its hold on the metal, so its binding includes that, and its first barriers aren't those of the whole molecule. Whether a search finds such a form is partly chance, and can make similar precursors' binding differ by over 2 eV. The precursor's carbon has no sink in the model's main runs, so any that stays shuts the face, and limits the growth by assumption. A lack of deposition by the precursor alone, or a window's upper end, is therefore no sign that it's stable. In the other limit, if its carbon can also become graphite with no barrier, which may be too easy, the precursor alone first goes on depositing at 325 °C in rev-vdW-DF2. Only bare C atoms and chains become graphite, so any other fragments can jam the face, and delay that by over 100 K. ", "rev-vdW-DF2": 125.0, "optB88-vdW": 125.0, "RPBE": 300.0}, {"member": "Rh(CH2CHCH2)(CO)2", "note": "At 250 °C rev-vdW-DF2 favours solid C after Rh(CH2CHCH2)(CO)2, by 1.11 eV an atom. The model keeps such atoms on top, for another dose to remove, so a real film may be less pure, or that solid. In the model all sites are alike, and each fragment and top has the best place that was found, so on this face every site can act as the step's edge, and the terraces have no paths of their own. As the precursor lands, a ligand already lets go of much of its hold on the metal, so its binding includes that, and its first barriers aren't those of the whole molecule. Whether a search finds such a form is partly chance, and can make similar precursors' binding differ by over 2 eV. The precursor's carbon has no sink in the model's main runs, so any that stays shuts the face, and limits the growth by assumption. A lack of deposition by the precursor alone, or a window's upper end, is therefore no sign that it's stable. Only bare C atoms and chains become graphite, so any other fragments can jam the face, and delay that by over 100 K.", "rev-vdW-DF2": 350.0, "r²SCAN+rVV10": 375.0}, {"member": "Rh(CH2CHCH2)3", "note": "At 250 °C rev-vdW-DF2 favours solid C after Rh(CH2CHCH2)3, by 1.02 eV an atom. The model keeps such atoms on top, for another dose to remove, so a real film may be less pure, or that solid. In the model all sites are alike, and each fragment and top has the best place that was found, so on this face every site can act as the step's edge, and the terraces have no paths of their own. As the precursor lands, a ligand already lets go of much of its hold on the metal, so its binding includes that, and its first barriers aren't those of the whole molecule. Whether a search finds such a form is partly chance, and can make similar precursors' binding differ by over 2 eV. The precursor's carbon has no sink in the model's main runs, so any that stays shuts the face, and limits the growth by assumption. A lack of deposition by the precursor alone, or a window's upper end, is therefore no sign that it's stable. In the other limit, if its carbon can also become graphite with no barrier, which may be too easy, the precursor alone first goes on depositing at 225 °C in rev-vdW-DF2. Only bare C atoms and chains become graphite, so any other fragments can jam the face, and delay that by over 100 K.", "rev-vdW-DF2": 350.0, "r²SCAN+rVV10": 375.0, "optB88-vdW": 325.0, "RPBE": 250.0}, {"member": "Rh(CH2CHCHCH2)Cp", "note": "With shared crowding, 25 K. The precursor's own deposition leaves 25 K of rev-vdW-DF2's window if its carbon can also become graphite with no barrier. At 350 °C rev-vdW-DF2 favours solid C after Rh(CH2CHCHCH2)Cp, by 1.11 eV an atom. The model keeps such atoms on top, for another dose to remove, so a real film may be less pure, or that solid. In the model all sites are alike, and each fragment and top has the best place that was found, so on this face every site can act as the step's edge, and the terraces have no paths of their own. As the precursor lands, a ligand already lets go of much of its hold on the metal, so its binding includes that, and its first barriers aren't those of the whole molecule. Whether a search finds such a form is partly chance, and can make similar precursors' binding differ by over 2 eV. The precursor's carbon has no sink in the model's main runs, so any that stays shuts the face, and limits the growth by assumption. A lack of deposition by the precursor alone, or a window's upper end, is therefore no sign that it's stable. In the other limit, if its carbon can also become graphite with no barrier, which may be too easy, the precursor alone first goes on depositing at 325 °C in rev-vdW-DF2. Only bare C atoms and chains become graphite, so any other fragments can jam the face, and delay that by over 100 K. ", "rev-vdW-DF2": 125.0, "optB88-vdW": 125.0}, {"member": "Rh(EtCp)(chd)", "note": "With shared crowding, 0 K. The precursor's own deposition leaves 0 K of rev-vdW-DF2's window if its carbon can also become graphite with no barrier. At 375 °C rev-vdW-DF2 favours solid C after Rh(EtCp)(chd), by 0.69 eV an atom. The model keeps such atoms on top, for another dose to remove, so a real film may be less pure, or that solid. At 100 and 450 to 650 °C in RPBE the deposit rises in step with the precursor's dose, though the precursor alone deposits almost nothing. That run has only the shared steps, and may crowd the precursor's own O, N or Si differently, so either result may be false. In the model all sites are alike, and each fragment and top has the best place that was found, so on this face every site can act as the step's edge, and the terraces have no paths of their own. As the precursor lands, a ligand already lets go of much of its hold on the metal, so its binding includes that, and its first barriers aren't those of the whole molecule. Whether a search finds such a form is partly chance, and can make similar precursors' binding differ by over 2 eV. The precursor's carbon has no sink in the model's main runs, so any that stays shuts the face, and limits the growth by assumption. A lack of deposition by the precursor alone, or a window's upper end, is therefore no sign that it's stable. Only bare C atoms and chains become graphite, so any other fragments can jam the face, and delay that by over 100 K. Only thresholds tell the two apart, so it may still rise in step with the dose. At 300 °C in rev-vdW-DF2 the cycles don't settle, but swing, and their mean is given. Such swings need the model's uniform layer, and may not be real.", "rev-vdW-DF2": 100.0, "r²SCAN+rVV10": 100.0, "optB88-vdW": 100.0, "RPBE": 50.0}, {"member": "Rh(EtCp)(cod)", "note": "With shared crowding, 0 K. The precursor's own deposition leaves 0 K of rev-vdW-DF2's window if its carbon can also become graphite with no barrier. At 350 °C rev-vdW-DF2 favours solid C after Rh(EtCp)(cod), by 0.70 eV an atom. The model keeps such atoms on top, for another dose to remove, so a real film may be less pure, or that solid. In the model all sites are alike, and each fragment and top has the best place that was found, so on this face every site can act as the step's edge, and the terraces have no paths of their own. As the precursor lands, a ligand already lets go of much of its hold on the metal, so its binding includes that, and its first barriers aren't those of the whole molecule. Whether a search finds such a form is partly chance, and can make similar precursors' binding differ by over 2 eV. The precursor's carbon has no sink in the model's main runs, so any that stays shuts the face, and limits the growth by assumption. A lack of deposition by the precursor alone, or a window's upper end, is therefore no sign that it's stable. Only bare C atoms and chains become graphite, so any other fragments can jam the face, and delay that by over 100 K. At 300 °C in rev-vdW-DF2; 325 °C in r²SCAN+rVV10 the cycles don't settle, but swing, and their mean is given. Such swings need the model's uniform layer, and may not be real.", "rev-vdW-DF2": 125.0, "r²SCAN+rVV10": 125.0, "RPBE": 0.0}, {"member": "Rh(MeCp)(chd)", "note": "With shared crowding, 0 K. The precursor's own deposition leaves 25 K of rev-vdW-DF2's window if its carbon can also become graphite with no barrier. At 350 °C rev-vdW-DF2 favours solid C after Rh(MeCp)(chd), by 0.86 eV an atom. The model keeps such atoms on top, for another dose to remove, so a real film may be less pure, or that solid. At 475 °C in optB88-vdW the deposit rises in step with the precursor's dose, though the precursor alone deposits almost nothing. That run has only the shared steps, and may crowd the precursor's own O, N or Si differently, so either result may be false. In the model all sites are alike, and each fragment and top has the best place that was found, so on this face every site can act as the step's edge, and the terraces have no paths of their own. As the precursor lands, a ligand already lets go of much of its hold on the metal, so its binding includes that, and its first barriers aren't those of the whole molecule. Whether a search finds such a form is partly chance, and can make similar precursors' binding differ by over 2 eV. The precursor's carbon has no sink in the model's main runs, so any that stays shuts the face, and limits the growth by assumption. A lack of deposition by the precursor alone, or a window's upper end, is therefore no sign that it's stable. In the other limit, if its carbon can also become graphite with no barrier, which may be too easy, the precursor alone first goes on depositing at 100 °C in rev-vdW-DF2. Only bare C atoms and chains become graphite, so any other fragments can jam the face, and delay that by over 100 K. Only thresholds tell the two apart, so it may still rise in step with the dose. ", "optB88-vdW": 0.0, "RPBE": 0.0}, {"member": "Rh(acac)(CO)2", "note": "With shared crowding, 250 K. The precursor's own deposition leaves 0 K of rev-vdW-DF2's window if its carbon can also become graphite with no barrier. The model keeps such atoms on top, for another dose to remove, so a real film may be less pure, or that solid. In the model all sites are alike, and each fragment and top has the best place that was found, so on this face every site can act as the step's edge, and the terraces have no paths of their own. As the precursor lands, a ligand already lets go of much of its hold on the metal, so its binding includes that, and its first barriers aren't those of the whole molecule. Whether a search finds such a form is partly chance, and can make similar precursors' binding differ by over 2 eV. The precursor's carbon has no sink in the model's main runs, so any that stays shuts the face, and limits the growth by assumption. A lack of deposition by the precursor alone, or a window's upper end, is therefore no sign that it's stable. In the other limit, if its carbon can also become graphite with no barrier, which may be too easy, the precursor alone first goes on depositing at 125 °C in rev-vdW-DF2. Only bare C atoms and chains become graphite, so any other fragments can jam the face, and delay that by over 100 K. Near or below the simulated amounts of C*, DFT's layers rebuild the face or react, so their saturation is unsure, and a real face may go on reacting.", "optB88-vdW": 300.0, "RPBE": 300.0}, {"member": "Rh(acac)(cod)", "note": "With shared crowding, 0 K. The precursor's own deposition leaves 0 K of rev-vdW-DF2's window if its carbon can also become graphite with no barrier. At 350 °C rev-vdW-DF2 favours solid C after Rh(acac)(cod), by 0.81 eV an atom. The model keeps such atoms on top, for another dose to remove, so a real film may be less pure, or that solid. In the model all sites are alike, and each fragment and top has the best place that was found, so on this face every site can act as the step's edge, and the terraces have no paths of their own. As the precursor lands, a ligand already lets go of much of its hold on the metal, so its binding includes that, and its first barriers aren't those of the whole molecule. Whether a search finds such a form is partly chance, and can make similar precursors' binding differ by over 2 eV. The precursor's carbon has no sink in the model's main runs, so any that stays shuts the face, and limits the growth by assumption. A lack of deposition by the precursor alone, or a window's upper end, is therefore no sign that it's stable. Only bare C atoms and chains become graphite, so any other fragments can jam the face, and delay that by over 100 K.", "rev-vdW-DF2": 125.0, "r²SCAN+rVV10": 125.0, "RPBE": 0.0}, {"member": "Rh(acac)3", "note": "The precursor's own deposition leaves 0 K of rev-vdW-DF2's window if its carbon can also become graphite with no barrier. At 300 °C rev-vdW-DF2 favours solid C after Rh(acac)3, by 0.71 eV an atom. The model keeps such atoms on top, for another dose to remove, so a real film may be less pure, or that solid. In the model all sites are alike, and each fragment and top has the best place that was found, so on this face every site can act as the step's edge, and the terraces have no paths of their own. The precursor's carbon has no sink in the model's main runs, so any that stays shuts the face, and limits the growth by assumption. A lack of deposition by the precursor alone, or a window's upper end, is therefore no sign that it's stable. Only bare C atoms and chains become graphite, so any other fragments can jam the face, and delay that by over 100 K. Near or below the simulated amounts of C*, DFT's layers rebuild the face or react, so their saturation is unsure, and a real face may go on reacting.", "rev-vdW-DF2": 225.0, "optB88-vdW": 225.0, "RPBE": 0.0}, {"member": "Rh(cod)Cp", "note": "With shared crowding, 0 K. The precursor's own deposition leaves 0 K of rev-vdW-DF2's window if its carbon can also become graphite with no barrier. At 375 °C rev-vdW-DF2 favours solid C after Rh(cod)Cp, by 1.00 eV an atom. The model keeps such atoms on top, for another dose to remove, so a real film may be less pure, or that solid. In the model all sites are alike, and each fragment and top has the best place that was found, so on this face every site can act as the step's edge, and the terraces have no paths of their own. As the precursor lands, a ligand already lets go of much of its hold on the metal, so its binding includes that, and its first barriers aren't those of the whole molecule. Whether a search finds such a form is partly chance, and can make similar precursors' binding differ by over 2 eV. The precursor's carbon has no sink in the model's main runs, so any that stays shuts the face, and limits the growth by assumption. A lack of deposition by the precursor alone, or a window's upper end, is therefore no sign that it's stable. In the other limit, if its carbon can also become graphite with no barrier, which may be too easy, the precursor alone first goes on depositing at 300 °C in rev-vdW-DF2. Only bare C atoms and chains become graphite, so any other fragments can jam the face, and delay that by over 100 K. At 325 °C in rev-vdW-DF2; 300 °C in optB88-vdW the cycles don't settle, but swing, and their mean is given. Such swings need the model's uniform layer, and may not be real.", "rev-vdW-DF2": 75.0, "r²SCAN+rVV10": 100.0, "optB88-vdW": 125.0, "RPBE": 0.0}, {"member": "Rh(hfac)(CO)2", "note": "At 300 °C rev-vdW-DF2 favours solid C after Rh(hfac)(CO)2, by 0.79 eV an atom. The model keeps such atoms on top, for another dose to remove, so a real film may be less pure, or that solid. In the model all sites are alike, and each fragment and top has the best place that was found, so on this face every site can act as the step's edge, and the terraces have no paths of their own. As the precursor lands, a ligand already lets go of much of its hold on the metal, so its binding includes that, and its first barriers aren't those of the whole molecule. Whether a search finds such a form is partly chance, and can make similar precursors' binding differ by over 2 eV. The precursor's carbon has no sink in the model's main runs, so any that stays shuts the face, and limits the growth by assumption. A lack of deposition by the precursor alone, or a window's upper end, is therefore no sign that it's stable. In the other limit, if its carbon can also become graphite with no barrier, which may be too easy, the precursor alone still stops up to 650 °C in rev-vdW-DF2. Other residues, or fragments that don't reach bare C, can still shut the face, so that is no sign of stability either. Such swings need the model's uniform layer, and may not be real.", "rev-vdW-DF2": 250.0, "optB88-vdW": 250.0, "RPBE": 300.0}, {"member": "RhCp(CO)2", "note": "With shared crowding, 25 K. The precursor's own deposition leaves 50 K of rev-vdW-DF2's window if its carbon can also become graphite with no barrier. At 350 °C rev-vdW-DF2 favours solid C after RhCp(CO)2, by 1.16 eV an atom. The model keeps such atoms on top, for another dose to remove, so a real film may be less pure, or that solid. In the model all sites are alike, and each fragment and top has the best place that was found, so on this face every site can act as the step's edge, and the terraces have no paths of their own. As the precursor lands, a ligand already lets go of much of its hold on the metal, so its binding includes that, and its first barriers aren't those of the whole molecule. Whether a search finds such a form is partly chance, and can make similar precursors' binding differ by over 2 eV. The precursor's carbon has no sink in the model's main runs, so any that stays shuts the face, and limits the growth by assumption. A lack of deposition by the precursor alone, or a window's upper end, is therefore no sign that it's stable. In the other limit, if its carbon can also become graphite with no barrier, which may be too easy, the precursor alone first goes on depositing at 350 °C in rev-vdW-DF2. Only bare C atoms and chains become graphite, so any other fragments can jam the face, and delay that by over 100 K. At 325 °C in r²SCAN+rVV10 the cycles don't settle, but swing, and their mean is given. Such swings need the model's uniform layer, and may not be real.", "rev-vdW-DF2": 125.0, "optB88-vdW": 125.0, "RPBE": 250.0}, {"member": "[RhCl(CO)2]2", "note": "In the model all sites are alike, and each fragment and top has the best place that was found, so on this face every site can act as the step's edge, and the terraces have no paths of their own. The precursor's carbon has no sink in the model's main runs, so any that stays shuts the face, and limits the growth by assumption. A lack of deposition by the precursor alone, or a window's upper end, is therefore no sign that it's stable. Only bare C atoms and chains become graphite, so any other fragments can jam the face, and delay that by over 100 K. RhCl3 (which is assumed to be as volatile as RhI3) leaves as fast as its vapour pressure in the model allows at 475 to 575 °C in rev-vdW-DF2; 550 to 650 °C in r²SCAN+rVV10; 525 to 650 °C in optB88-vdW. That rate is an upper bound, and the pressure can be several powers of ten off, so any etching, onset or end of growth there is unsure."}, {"member": "[RhCl(PF3)2]2", "note": "In the model all sites are alike, and each fragment and top has the best place that was found, so on this face every site can act as the step's edge, and the terraces have no paths of their own. RhCl3 (which is assumed to be as volatile as RhI3) leaves as fast as its vapour pressure in the model allows at 550 to 625 °C in r²SCAN+rVV10; 525 to 550 °C in optB88-vdW. That rate is an upper bound, and the pressure can be several powers of ten off, so any etching, onset or end of growth there is unsure. At 50 to 100 °C in r²SCAN+rVV10; 50 °C in optB88-vdW the face grows under a layer of RhCl3*, whose volatility is assumed and whose size is rough, so that growth may be false.", "rev-vdW-DF2": 225.0, "r²SCAN+rVV10": 250.0, "optB88-vdW": 225.0}]}]}